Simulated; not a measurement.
{"series": "Thermal ALD on Ru(0001) with HCHO", "what_changes": "the metal's precursor", "about": "These values are gathered from the members' own records, and the series may have further members that aren't given here. A pair of members is compared in the methods that have both. The methods disagree on it if two put it in opposite orders, each by more than any stated margin, and it's otherwise too close to tell if one is within that margin. Signs are counted likewise. A percentage is null where the mean size is within the margin. Agreement between methods doesn't show that they're right.", "quantities": [{"quantity": "the lowest temperature at which the film grows, limited or not, in K", "methods_and_checks": ["Our own mean-field simulations of thermal ALD on one face of the film, every 25 °C from 50 to 650 °C, with rate constants from plane-wave DFT: rev-vdW-DF2's structures and vibrations, and each functional's single points. The model has only the film's own surface and buries free carbon only where a quantity says so, so it can miss the decomposition that ends a real window. It assumes that by-products never return, so that an uphill cycle can run, that a dose of Si or B limits itself, and that just one layer of a compound film can react in a cycle, and mixes freely. It also assumes that H and a co-reactant's own species don't crowd the precursor's, though in DFT's layers they do. Many windows rest on that, so a note gives rev-vdW-DF2's value with shared crowding where it differs. Each cycle has its own list of steps, whose choice can change a carbon-bearing precursor's growth hundreds of times, and decide whether there is any. A full layer can jam, since a step's products need their whole size in it, which can give a false lack of growth. Growth can be very sensitive to those sizes: making one residue 7% smaller cut one cycle's a hundredfold, and giving fragments that differ only in H their own sizes, in place of one, moved some onsets by over 200 K, in several functionals alike. Growth counts as the film's where it's near its composition, the precursor doesn't go on depositing with its residues, and no one foreign solid stays favoured, with over one atom a nm² of its foreign elements on the face, through all the doses (in unlimited growth, the precursor's) of the last cycle, or of most of the last ones where they swing. One usually is after some dose, so a real film may be impure. Growth doesn't count as self-limited where a longer dose of the precursor, or of a co-reactant with Al or Zn, was found to raise the deposit steeply, to several layers. All four functionals put every checked deposition from a halide, a carbonyl or RuO4 too far uphill, by about half of its enthalpy's mean size, so a lack of growth, or etching, may be false even where they agree. This model missed our pass mark against published processes (70% of each outcome right, and temperatures within 50 K, better than guessing their median and 75% in order). So did an earlier version, whose cases guided its changes. It ran at its own doses, on flat faces, and is fitted to no case, but wasn't built blind to any. Growth counted, self-limited or not, at any temperature that the paper tried, unless one foreign solid stayed favoured. The figures are rev-vdW-DF2's. Its new cases are too few for a pass. Of 6 processes that grew the metal, it grew it in 3, but all of those are just old cases with one more dose. In 6 that grew an oxide or a nitride, it grew no metal, but nothing else either. For 7 precursors, its temperatures of decomposition were a mean 219 K from the published ones (42% of the absolute temperature; +162 K with its sign), or 120 K (23%; +40 K) if their carbon can become graphite, against 85 K for guessing their median. Many of the published ones are only upper bounds, and one is disputed. On the old cases, which are no test of the changes, it grew the metal in 19 of the 24 that did (RPBE in 4, and rev-vdW-DF2 in 2 if every adsorbate crowds every other), and wrongly in 3 of the 11 that didn't. It was off by 78 K (16%; +58 K) in 18 lowest reported temperatures of growth, against 47 K for guessing, and by 267 K (50%; +255 K) in 8 of decomposition, or 126 K (24%; +37 K) with graphite, against 86 K. Temperatures outside 50 to 650 °C count as those ends, and without graphite 9 of the 15 precursors didn't decompose below 650 °C. Most of the processes that grew the metal burn the ligands of Ru, Rh or Ir, and none confirms the model's growth from a chloride, or of a silicide or an aluminide. The model also missed our pass mark on published processes for Co, Cu, Ni, Pt, W and four nitrides, with no silicide or aluminide among them. They were listed beforehand, but the model was then changed after runs on closely related cycles, and a few weren't calculated. In rev-vdW-DF2 it grew the metal in 13 of 15 that did (7 if every adsorbate crowds every other, and 4 in RPBE), though two of those were only a Cu precursor's own decomposition. The count stayed at 13 until more of nitrogen's steps were added, which made it 14, but that came after these results had been seen, so the gain is no test. It grew the metal in just 2 of 12 more that had been set aside as poorer tests. It grew a conducting nitride in 2 of 10 that did, and only from 450 °C. Of 28 that gave an oxide, another nitride or nothing, it wrongly grew the conductor in 11 (4 with that crowding), and nothing in 14. With O₂ or O₃ as the only co-reactant, all 12 processes of Co, Cu, Ni and W really gave oxides, but it gave the metal in 7. It was off by a mean 122 K (23% of the absolute temperature; +89 K with its sign) in 11 lowest reported temperatures of growth, most of all on the nitrides, against 79 K for guessing their median. In 11 temperatures of decomposition, many only bounds and none on Cu or Ni, it was off by 264 K (51%; +264 K), or 135 K (26%; +84 K) with graphite, against 66 K. Those figures count as 650 °C the 2 that didn't grow below that, and the 7 that didn't decompose (1 with graphite)."], "members": [{"member": "Ru(C2H5)Cp(CO)2", "note": "None up to 923 K in rev-vdW-DF2, r²SCAN+rVV10, optB88-vdW and RPBE. The cycles already deposit from 748 K in rev-vdW-DF2 (solid C), 823 K in r²SCAN+rVV10 (solid C) and 748 K in optB88-vdW (solid C), and only the favouring of that solid keeps this from counting. How much of it would form wasn't calculated. The precursor's carbon has no sink in the model's main runs, so any that stays shuts the face, and limits the growth by assumption. A lack of deposition by the precursor alone, or a window's upper end, is therefore no sign that it's stable. In the other limit, if its carbon can also become graphite with no barrier, which may be too easy, the precursor alone first goes on depositing at 375 °C in rev-vdW-DF2."}, {"member": "Ru(C6H6)(chd)", "note": "None up to 923 K in rev-vdW-DF2, r²SCAN+rVV10, optB88-vdW and RPBE. The cycles already deposit from 773 K in rev-vdW-DF2 (solid C), 423 K in r²SCAN+rVV10 (solid C) and 773 K in optB88-vdW (solid C), and only the favouring of that solid keeps this from counting. How much of it would form wasn't calculated. The precursor's carbon has no sink in the model's main runs, so any that stays shuts the face, and limits the growth by assumption. A lack of deposition by the precursor alone, or a window's upper end, is therefore no sign that it's stable. In the other limit, if its carbon can also become graphite with no barrier, which may be too easy, the precursor alone first goes on depositing at 50 °C in rev-vdW-DF2. Growth counts as self-limited at 550 to 650 °C in r²SCAN+rVV10, though it's unlimited at a lower temperature. Only thresholds tell the two apart, so it may still rise in step with the dose. "}, {"member": "Ru(C6H6)(tmm)", "note": "None up to 923 K in rev-vdW-DF2, r²SCAN+rVV10, optB88-vdW and RPBE. The cycles already deposit from 723 K in rev-vdW-DF2 (solid C), 798 K in r²SCAN+rVV10 (solid C) and 748 K in optB88-vdW (solid C), and only the favouring of that solid keeps this from counting. How much of it would form wasn't calculated. The precursor's carbon has no sink in the model's main runs, so any that stays shuts the face, and limits the growth by assumption. A lack of deposition by the precursor alone, or a window's upper end, is therefore no sign that it's stable. In the other limit, if its carbon can also become graphite with no barrier, which may be too easy, the precursor alone first goes on depositing at 275 °C in rev-vdW-DF2."}, {"member": "Ru(CH2CHCH2)2(cod)", "note": "None up to 923 K in rev-vdW-DF2, r²SCAN+rVV10, optB88-vdW and RPBE. The cycles already deposit from 773 K in rev-vdW-DF2 (solid C), 823 K in r²SCAN+rVV10 (solid C) and 773 K in optB88-vdW (solid C), and only the favouring of that solid keeps this from counting. How much of it would form wasn't calculated. The precursor's carbon has no sink in the model's main runs, so any that stays shuts the face, and limits the growth by assumption. A lack of deposition by the precursor alone, or a window's upper end, is therefore no sign that it's stable. In the other limit, if its carbon can also become graphite with no barrier, which may be too easy, the precursor alone first goes on depositing at 350 °C in rev-vdW-DF2."}, {"member": "Ru(CH2CHCHCH2)(CO)3", "note": "None up to 923 K in rev-vdW-DF2, r²SCAN+rVV10, optB88-vdW and RPBE. The cycles already deposit from 723 K in rev-vdW-DF2 (solid C), 773 K in r²SCAN+rVV10 (solid C), 698 K in optB88-vdW (solid C) and 723 K in RPBE (solid C), and only the favouring of that solid keeps this from counting. How much of it would form wasn't calculated. As the precursor lands, a ligand already lets go of much of its hold on the metal, so its binding includes that, and its first barriers aren't those of the whole molecule. Whether a search finds such a form is partly chance, and can make similar precursors' binding differ by over 2 eV. The precursor's carbon has no sink in the model's main runs, so any that stays shuts the face, and limits the growth by assumption. A lack of deposition by the precursor alone, or a window's upper end, is therefore no sign that it's stable. In the other limit, if its carbon can also become graphite with no barrier, which may be too easy, the precursor alone first goes on depositing at 250 °C in rev-vdW-DF2."}, {"member": "Ru(CH2CHCHCH2)(PhEt)", "note": "None up to 923 K in rev-vdW-DF2, r²SCAN+rVV10, optB88-vdW and RPBE. The cycles already deposit from 748 K in rev-vdW-DF2 (solid C), 798 K in r²SCAN+rVV10 (solid C) and 748 K in optB88-vdW (solid C), and only the favouring of that solid keeps this from counting. How much of it would form wasn't calculated. As the precursor lands, a ligand already lets go of much of its hold on the metal, so its binding includes that, and its first barriers aren't those of the whole molecule. Whether a search finds such a form is partly chance, and can make similar precursors' binding differ by over 2 eV. The precursor's carbon has no sink in the model's main runs, so any that stays shuts the face, and limits the growth by assumption. A lack of deposition by the precursor alone, or a window's upper end, is therefore no sign that it's stable. In the other limit, if its carbon can also become graphite with no barrier, which may be too easy, the precursor alone first goes on depositing at 200 °C in rev-vdW-DF2."}, {"member": "Ru(CH3)Cp(CO)2", "note": "None up to 923 K in rev-vdW-DF2, r²SCAN+rVV10, optB88-vdW and RPBE. The cycles already deposit from 748 K in rev-vdW-DF2 (solid C), 823 K in r²SCAN+rVV10 (solid C) and 748 K in optB88-vdW (solid C), and only the favouring of that solid keeps this from counting. How much of it would form wasn't calculated. The precursor's carbon has no sink in the model's main runs, so any that stays shuts the face, and limits the growth by assumption. A lack of deposition by the precursor alone, or a window's upper end, is therefore no sign that it's stable. In the other limit, if its carbon can also become graphite with no barrier, which may be too easy, the precursor alone first goes on depositing at 400 °C in rev-vdW-DF2."}, {"member": "Ru(CO)5", "note": "None up to 923 K in rev-vdW-DF2, r²SCAN+rVV10 and optB88-vdW. Perhaps lower in RPBE. With shared crowding, 348 K. How much of it would form wasn't calculated. The precursor's carbon has no sink in the model's main runs, so any that stays shuts the face, and limits the growth by assumption. A lack of deposition by the precursor alone, or a window's upper end, is therefore no sign that it's stable. In the other limit, if its carbon can also become graphite with no barrier, which may be too easy, the precursor alone first goes on depositing at 75 °C in rev-vdW-DF2."}, {"member": "Ru(EtCp)(dmpd)", "note": "None up to 923 K in rev-vdW-DF2, r²SCAN+rVV10, optB88-vdW and RPBE. The cycles already deposit from 773 K in rev-vdW-DF2 (solid C), 823 K in r²SCAN+rVV10 (solid C) and 773 K in optB88-vdW (solid C), and only the favouring of that solid keeps this from counting. How much of it would form wasn't calculated. The precursor's carbon has no sink in the model's main runs, so any that stays shuts the face, and limits the growth by assumption. A lack of deposition by the precursor alone, or a window's upper end, is therefore no sign that it's stable. In the other limit, if its carbon can also become graphite with no barrier, which may be too easy, the precursor alone first goes on depositing at 250 °C in rev-vdW-DF2."}, {"member": "Ru(EtCp)2", "note": "None up to 923 K in rev-vdW-DF2, r²SCAN+rVV10, optB88-vdW and RPBE. The cycles already deposit from 798 K in rev-vdW-DF2 (solid C) and 823 K in r²SCAN+rVV10 (solid C), and only the favouring of that solid keeps this from counting. How much of it would form wasn't calculated. The precursor's carbon has no sink in the model's main runs, so any that stays shuts the face, and limits the growth by assumption. A lack of deposition by the precursor alone, or a window's upper end, is therefore no sign that it's stable. In the other limit, if its carbon can also become graphite with no barrier, which may be too easy, the precursor alone first goes on depositing at 250 °C in rev-vdW-DF2."}, {"member": "Ru(Me-amd)2(CO)2", "note": "None up to 923 K in rev-vdW-DF2, r²SCAN+rVV10, optB88-vdW and RPBE. The cycles already deposit from 523 K in rev-vdW-DF2 (solid C), 523 K in r²SCAN+rVV10 (solid C) and 498 K in optB88-vdW (solid C), and only the favouring of that solid keeps this from counting. How much of it would form wasn't calculated. As the precursor lands, a ligand already lets go of much of its hold on the metal, so its binding includes that, and its first barriers aren't those of the whole molecule. Whether a search finds such a form is partly chance, and can make similar precursors' binding differ by over 2 eV. The precursor's carbon has no sink in the model's main runs, so any that stays shuts the face, and limits the growth by assumption. A lack of deposition by the precursor alone, or a window's upper end, is therefore no sign that it's stable."}, {"member": "Ru(MeCp)2", "note": "None up to 923 K in rev-vdW-DF2, r²SCAN+rVV10, optB88-vdW and RPBE. The cycles already deposit from 773 K in rev-vdW-DF2 (solid C) and 823 K in r²SCAN+rVV10 (solid C), and only the favouring of that solid keeps this from counting. How much of it would form wasn't calculated. The precursor's carbon has no sink in the model's main runs, so any that stays shuts the face, and limits the growth by assumption. A lack of deposition by the precursor alone, or a window's upper end, is therefore no sign that it's stable. In the other limit, if its carbon can also become graphite with no barrier, which may be too easy, the precursor alone first goes on depositing at 375 °C in rev-vdW-DF2."}, {"member": "Ru(PF3)5", "note": "None up to 923 K in rev-vdW-DF2, r²SCAN+rVV10, optB88-vdW and RPBE."}, {"member": "Ru(PhEt)(chd)", "note": "None up to 923 K in rev-vdW-DF2, r²SCAN+rVV10, optB88-vdW and RPBE. The cycles already deposit from 698 K in rev-vdW-DF2 (solid C), 773 K in r²SCAN+rVV10 (solid C) and 673 K in optB88-vdW (solid C), and only the favouring of that solid keeps this from counting. How much of it would form wasn't calculated. The precursor's carbon has no sink in the model's main runs, so any that stays shuts the face, and limits the growth by assumption. A lack of deposition by the precursor alone, or a window's upper end, is therefore no sign that it's stable. In the other limit, if its carbon can also become graphite with no barrier, which may be too easy, the precursor alone first goes on depositing at 225 °C in rev-vdW-DF2."}, {"member": "Ru(acac)2(CO)2", "note": "None up to 923 K in rev-vdW-DF2, r²SCAN+rVV10, optB88-vdW and RPBE. The cycles already deposit from 623 K in rev-vdW-DF2 (solid C), 548 K in r²SCAN+rVV10 (solid C) and 548 K in optB88-vdW (solid C), and only the favouring of that solid keeps this from counting. How much of it would form wasn't calculated. The precursor's carbon has no sink in the model's main runs, so any that stays shuts the face, and limits the growth by assumption. A lack of deposition by the precursor alone, or a window's upper end, is therefore no sign that it's stable."}, {"member": "Ru(acac)3", "note": "None up to 923 K in rev-vdW-DF2, r²SCAN+rVV10, optB88-vdW and RPBE. The cycles already deposit from 573 K in r²SCAN+rVV10 (solid C) and 848 K in optB88-vdW (solid C), and only the favouring of that solid keeps this from counting. How much of it would form wasn't calculated. The precursor's carbon has no sink in the model's main runs, so any that stays shuts the face, and limits the growth by assumption. A lack of deposition by the precursor alone, or a window's upper end, is therefore no sign that it's stable."}, {"member": "Ru(chd)(CO)3", "note": "None up to 923 K in rev-vdW-DF2, r²SCAN+rVV10, optB88-vdW and RPBE. How much of it would form wasn't calculated. The precursor's carbon has no sink in the model's main runs, so any that stays shuts the face, and limits the growth by assumption. A lack of deposition by the precursor alone, or a window's upper end, is therefore no sign that it's stable."}, {"member": "Ru(cod)(CO)3", "note": "None up to 923 K in rev-vdW-DF2, r²SCAN+rVV10, optB88-vdW and RPBE. The cycles already deposit from 773 K in rev-vdW-DF2 (solid C), 823 K in r²SCAN+rVV10 (solid C) and 773 K in optB88-vdW (solid C), and only the favouring of that solid keeps this from counting. How much of it would form wasn't calculated. The precursor's carbon has no sink in the model's main runs, so any that stays shuts the face, and limits the growth by assumption. A lack of deposition by the precursor alone, or a window's upper end, is therefore no sign that it's stable. In the other limit, if its carbon can also become graphite with no barrier, which may be too easy, the precursor alone first goes on depositing at 325 °C in rev-vdW-DF2."}, {"member": "Ru(cymene)(chd)", "note": "None up to 923 K in rev-vdW-DF2, r²SCAN+rVV10, optB88-vdW and RPBE. The cycles already deposit from 773 K in rev-vdW-DF2 (solid C), 823 K in r²SCAN+rVV10 (solid C) and 748 K in optB88-vdW (solid C), and only the favouring of that solid keeps this from counting. How much of it would form wasn't calculated. The precursor's carbon has no sink in the model's main runs, so any that stays shuts the face, and limits the growth by assumption. A lack of deposition by the precursor alone, or a window's upper end, is therefore no sign that it's stable. In the other limit, if its carbon can also become graphite with no barrier, which may be too easy, the precursor alone first goes on depositing at 250 °C in rev-vdW-DF2."}, {"member": "Ru(cymene)(tmm)", "note": "None up to 923 K in rev-vdW-DF2, r²SCAN+rVV10, optB88-vdW and RPBE. The cycles already deposit from 748 K in rev-vdW-DF2 (solid C), 823 K in r²SCAN+rVV10 (solid C) and 773 K in optB88-vdW (solid C), and only the favouring of that solid keeps this from counting. How much of it would form wasn't calculated. The precursor's carbon has no sink in the model's main runs, so any that stays shuts the face, and limits the growth by assumption. A lack of deposition by the precursor alone, or a window's upper end, is therefore no sign that it's stable. In the other limit, if its carbon can also become graphite with no barrier, which may be too easy, the precursor alone first goes on depositing at 250 °C in rev-vdW-DF2."}, {"member": "Ru(dmbd)(CO)3", "note": "None up to 923 K in rev-vdW-DF2, r²SCAN+rVV10, optB88-vdW and RPBE. The cycles already deposit from 623 K in rev-vdW-DF2 (solid C), 573 K in r²SCAN+rVV10 (solid C) and 623 K in optB88-vdW (solid C), and only the favouring of that solid keeps this from counting. How much of it would form wasn't calculated. The precursor's carbon has no sink in the model's main runs, so any that stays shuts the face, and limits the growth by assumption. A lack of deposition by the precursor alone, or a window's upper end, is therefore no sign that it's stable. In the other limit, if its carbon can also become graphite with no barrier, which may be too easy, the precursor alone first goes on depositing at 275 °C in rev-vdW-DF2. Growth counts as self-limited at 575 to 650 °C in rev-vdW-DF2; 575 to 650 °C in optB88-vdW, though it's unlimited at a lower temperature. Only thresholds tell the two apart, so it may still rise in step with the dose."}, {"member": "Ru(dmpd)2", "note": "None up to 923 K in rev-vdW-DF2, r²SCAN+rVV10, optB88-vdW and RPBE. The cycles already deposit from 623 K in rev-vdW-DF2 (solid C), 548 K in r²SCAN+rVV10 (solid C) and 523 K in optB88-vdW (solid C), and only the favouring of that solid keeps this from counting. How much of it would form wasn't calculated. The precursor's carbon has no sink in the model's main runs, so any that stays shuts the face, and limits the growth by assumption. A lack of deposition by the precursor alone, or a window's upper end, is therefore no sign that it's stable. In the other limit, if its carbon can also become graphite with no barrier, which may be too easy, the precursor alone first goes on depositing at 200 °C in rev-vdW-DF2."}, {"member": "Ru(hfac)2(CO)2", "note": "None up to 923 K in rev-vdW-DF2, r²SCAN+rVV10, optB88-vdW and RPBE. The cycles already deposit from 623 K in r²SCAN+rVV10 (solid C) and 798 K in optB88-vdW (solid C), and only the favouring of that solid keeps this from counting. How much of it would form wasn't calculated. The precursor's carbon has no sink in the model's main runs, so any that stays shuts the face, and limits the growth by assumption. A lack of deposition by the precursor alone, or a window's upper end, is therefore no sign that it's stable. In the other limit, if its carbon can also become graphite with no barrier, which may be too easy, the precursor alone still stops up to 650 °C in rev-vdW-DF2. Other residues, or fragments that don't reach bare C, can still shut the face, so that is no sign of stability either."}, {"member": "Ru(tmm)(CO)3", "note": "None up to 923 K in rev-vdW-DF2, r²SCAN+rVV10, optB88-vdW and RPBE. The cycles already deposit from 473 K in rev-vdW-DF2 (solid C), 473 K in r²SCAN+rVV10 (solid C) and 498 K in optB88-vdW (solid C), and only the favouring of that solid keeps this from counting. How much of it would form wasn't calculated. The precursor's carbon has no sink in the model's main runs, so any that stays shuts the face, and limits the growth by assumption. A lack of deposition by the precursor alone, or a window's upper end, is therefore no sign that it's stable. In the other limit, if its carbon can also become graphite with no barrier, which may be too easy, the precursor alone first goes on depositing at 300 °C in rev-vdW-DF2."}, {"member": "Ru3(CO)12", "note": "None up to 923 K in rev-vdW-DF2, r²SCAN+rVV10 and optB88-vdW. Perhaps lower in RPBE. How much of it would form wasn't calculated. The precursor's carbon has no sink in the model's main runs, so any that stays shuts the face, and limits the growth by assumption. A lack of deposition by the precursor alone, or a window's upper end, is therefore no sign that it's stable."}, {"member": "RuCl4", "note": "With shared crowding, 498 K. RuCl3 (which is assumed to be as volatile as RuI3) leaves as fast as its vapour pressure in the model allows at 400 to 600 °C in rev-vdW-DF2; 350 to 600 °C in r²SCAN+rVV10; 425 to 625 °C in optB88-vdW. That rate is an upper bound, and the pressure can be several powers of ten off, so any etching, onset or end of growth there is unsure. Each functional takes free RuCl4 at its own lowest spin, with 0 unpaired electrons in rev-vdW-DF2, but 4 in r²SCAN+rVV10. On the face they all began from rev-vdW-DF2's spin, so one that favours another may bind it too weakly, by up to several tenths of an eV.", "rev-vdW-DF2": 473.0, "r²SCAN+rVV10": 548.0, "optB88-vdW": 498.0, "RPBE": 523.0}, {"member": "RuCp2", "note": "None up to 923 K in rev-vdW-DF2, r²SCAN+rVV10, optB88-vdW and RPBE. The cycles already deposit from 773 K in rev-vdW-DF2 (solid C), 823 K in r²SCAN+rVV10 (solid C) and 773 K in optB88-vdW (solid C), and only the favouring of that solid keeps this from counting. How much of it would form wasn't calculated. The precursor's carbon has no sink in the model's main runs, so any that stays shuts the face, and limits the growth by assumption. A lack of deposition by the precursor alone, or a window's upper end, is therefore no sign that it's stable. In the other limit, if its carbon can also become graphite with no barrier, which may be too easy, the precursor alone first goes on depositing at 375 °C in rev-vdW-DF2."}, {"member": "RuF5", "note": "None up to 923 K in RPBE. With shared crowding, 423 K. That rate is an upper bound, and the pressure can be several powers of ten off, so any etching, onset or end of growth there is unsure."}, {"member": "RuH2(PF3)4", "note": "None up to 923 K in RPBE. With shared crowding, 348 K. How much of it would form wasn't calculated. ", "rev-vdW-DF2": 723.0, "r²SCAN+rVV10": 523.0, "optB88-vdW": 723.0}, {"member": "RuO4", "note": "None up to 923 K in RPBE. With shared crowding, 798 K. How much of it would form wasn't calculated. At 250 °C rev-vdW-DF2 favours solid RuO2 after RuO4, by 0.17 eV an atom. The model keeps such atoms on top, for another dose to remove, so a real film may be less pure, or that solid. RuO3 leaves as fast as its vapour pressure in the model allows at 425 to 650 °C in rev-vdW-DF2; 625 to 650 °C in r²SCAN+rVV10; 450 to 650 °C in optB88-vdW. That rate is an upper bound, and the pressure can be several powers of ten off, so any etching, onset or end of growth there is unsure. Up to 400 °C the film is etched as RuO3 in only some functionals (375 to 400 °C in RPBE), so that may be their error. At 375 °C that gas's vapour pressure is about 1e-7 Pa in rev-vdW-DF2, 1e-12 Pa in r²SCAN+rVV10, 1e-7 Pa in optB88-vdW and 1e4 Pa in RPBE.", "r²SCAN+rVV10": 423.0}, {"member": "RuOF4", "note": "None up to 923 K in RPBE. With shared crowding, 873 K. At 350 °C rev-vdW-DF2 favours solid RuO2 after RuOF4, by 0.37 eV an atom; and C after HCHO, by 0.23 eV an atom. The model keeps such atoms on top, for another dose to remove, so a real film may be less pure, or that solid. Its outcome depends on steps whose tops weren't found. That rate is an upper bound, and the pressure can be several powers of ten off, so any etching, onset or end of growth there is unsure. Up to 400 °C the film is etched as RuOF3 (which is assumed to be as volatile as MoOF3) in only some functionals (350 to 400 °C in RPBE), so that may be their error.", "r²SCAN+rVV10": 448.0, "optB88-vdW": 423.0}, {"member": "[RuCl2(CO)3]2", "note": "With shared crowding, 548 K. At 275 °C rev-vdW-DF2 favours solid C after HCHO, by 0.18 eV an atom. The model keeps such atoms on top, for another dose to remove, so a real film may be less pure, or that solid. The precursor's carbon has no sink in the model's main runs, so any that stays shuts the face, and limits the growth by assumption. A lack of deposition by the precursor alone, or a window's upper end, is therefore no sign that it's stable. In the other limit, if its carbon can also become graphite with no barrier, which may be too easy, the precursor alone first goes on depositing at 300 °C in rev-vdW-DF2. RuCl3 (which is assumed to be as volatile as RuI3) leaves as fast as its vapour pressure in the model allows at 425 to 475 °C in rev-vdW-DF2; 375 to 550 °C in r²SCAN+rVV10; 425 to 525 °C in optB88-vdW. That rate is an upper bound, and the pressure can be several powers of ten off, so any etching, onset or end of growth there is unsure.", "rev-vdW-DF2": 473.0, "r²SCAN+rVV10": 523.0, "optB88-vdW": 473.0, "RPBE": 498.0}]}, {"quantity": "the lowest temperature at which the precursor by itself goes on depositing its metal, or a carbide, nitride, oxide or phosphide of it, in K", "methods_and_checks": ["Our own mean-field simulations of thermal ALD on one face of the film, every 25 °C from 50 to 650 °C, with rate constants from plane-wave DFT: rev-vdW-DF2's structures and vibrations, and each functional's single points. The model has only the film's own surface and buries free carbon only where a quantity says so, so it can miss the decomposition that ends a real window. It assumes that by-products never return, so that an uphill cycle can run, that a dose of Si or B limits itself, and that just one layer of a compound film can react in a cycle, and mixes freely. It also assumes that H and a co-reactant's own species don't crowd the precursor's, though in DFT's layers they do. Many windows rest on that, so a note gives rev-vdW-DF2's value with shared crowding where it differs. Each cycle has its own list of steps, whose choice can change a carbon-bearing precursor's growth hundreds of times, and decide whether there is any. A full layer can jam, since a step's products need their whole size in it, which can give a false lack of growth. Growth can be very sensitive to those sizes: making one residue 7% smaller cut one cycle's a hundredfold, and giving fragments that differ only in H their own sizes, in place of one, moved some onsets by over 200 K, in several functionals alike. Growth counts as the film's where it's near its composition, the precursor doesn't go on depositing with its residues, and no one foreign solid stays favoured, with over one atom a nm² of its foreign elements on the face, through all the doses (in unlimited growth, the precursor's) of the last cycle, or of most of the last ones where they swing. One usually is after some dose, so a real film may be impure. Growth doesn't count as self-limited where a longer dose of the precursor, or of a co-reactant with Al or Zn, was found to raise the deposit steeply, to several layers. All four functionals put every checked deposition from a halide, a carbonyl or RuO4 too far uphill, by about half of its enthalpy's mean size, so a lack of growth, or etching, may be false even where they agree. This model missed our pass mark against published processes (70% of each outcome right, and temperatures within 50 K, better than guessing their median and 75% in order). So did an earlier version, whose cases guided its changes. It ran at its own doses, on flat faces, and is fitted to no case, but wasn't built blind to any. Growth counted, self-limited or not, at any temperature that the paper tried, unless one foreign solid stayed favoured. The figures are rev-vdW-DF2's. Its new cases are too few for a pass. Of 6 processes that grew the metal, it grew it in 3, but all of those are just old cases with one more dose. In 6 that grew an oxide or a nitride, it grew no metal, but nothing else either. For 7 precursors, its temperatures of decomposition were a mean 219 K from the published ones (42% of the absolute temperature; +162 K with its sign), or 120 K (23%; +40 K) if their carbon can become graphite, against 85 K for guessing their median. Many of the published ones are only upper bounds, and one is disputed. On the old cases, which are no test of the changes, it grew the metal in 19 of the 24 that did (RPBE in 4, and rev-vdW-DF2 in 2 if every adsorbate crowds every other), and wrongly in 3 of the 11 that didn't. It was off by 78 K (16%; +58 K) in 18 lowest reported temperatures of growth, against 47 K for guessing, and by 267 K (50%; +255 K) in 8 of decomposition, or 126 K (24%; +37 K) with graphite, against 86 K. Temperatures outside 50 to 650 °C count as those ends, and without graphite 9 of the 15 precursors didn't decompose below 650 °C. Most of the processes that grew the metal burn the ligands of Ru, Rh or Ir, and none confirms the model's growth from a chloride, or of a silicide or an aluminide. The model also missed our pass mark on published processes for Co, Cu, Ni, Pt, W and four nitrides, with no silicide or aluminide among them. They were listed beforehand, but the model was then changed after runs on closely related cycles, and a few weren't calculated. In rev-vdW-DF2 it grew the metal in 13 of 15 that did (7 if every adsorbate crowds every other, and 4 in RPBE), though two of those were only a Cu precursor's own decomposition. The count stayed at 13 until more of nitrogen's steps were added, which made it 14, but that came after these results had been seen, so the gain is no test. It grew the metal in just 2 of 12 more that had been set aside as poorer tests. It grew a conducting nitride in 2 of 10 that did, and only from 450 °C. Of 28 that gave an oxide, another nitride or nothing, it wrongly grew the conductor in 11 (4 with that crowding), and nothing in 14. With O₂ or O₃ as the only co-reactant, all 12 processes of Co, Cu, Ni and W really gave oxides, but it gave the metal in 7. It was off by a mean 122 K (23% of the absolute temperature; +89 K with its sign) in 11 lowest reported temperatures of growth, most of all on the nitrides, against 79 K for guessing their median. In 11 temperatures of decomposition, many only bounds and none on Cu or Ni, it was off by 264 K (51%; +264 K), or 135 K (26%; +84 K) with graphite, against 66 K. Those figures count as 650 °C the 2 that didn't grow below that, and the 7 that didn't decompose (1 with graphite)."], "members": [{"member": "Ru(C2H5)Cp(CO)2", "note": "No temperature can be given in rev-vdW-DF2, r²SCAN+rVV10, optB88-vdW and RPBE. The precursor's carbon has no sink in the model's main runs, so any that stays shuts the face, and limits the growth by assumption. A lack of deposition by the precursor alone, or a window's upper end, is therefore no sign that it's stable. In the other limit, if its carbon can also become graphite with no barrier, which may be too easy, the precursor alone first goes on depositing at 375 °C in rev-vdW-DF2."}, {"member": "Ru(C6H6)(chd)", "note": "No temperature can be given in RPBE. Perhaps lower in rev-vdW-DF2, r²SCAN+rVV10 and optB88-vdW. The precursor's carbon has no sink in the model's main runs, so any that stays shuts the face, and limits the growth by assumption. A lack of deposition by the precursor alone, or a window's upper end, is therefore no sign that it's stable. In the other limit, if its carbon can also become graphite with no barrier, which may be too easy, the precursor alone first goes on depositing at 50 °C in rev-vdW-DF2."}, {"member": "Ru(C6H6)(tmm)", "note": "No temperature can be given in rev-vdW-DF2, r²SCAN+rVV10, optB88-vdW and RPBE. The precursor's carbon has no sink in the model's main runs, so any that stays shuts the face, and limits the growth by assumption. A lack of deposition by the precursor alone, or a window's upper end, is therefore no sign that it's stable. In the other limit, if its carbon can also become graphite with no barrier, which may be too easy, the precursor alone first goes on depositing at 275 °C in rev-vdW-DF2."}, {"member": "Ru(CH2CHCH2)2(cod)", "note": "No temperature can be given in rev-vdW-DF2, r²SCAN+rVV10, optB88-vdW and RPBE. The precursor's carbon has no sink in the model's main runs, so any that stays shuts the face, and limits the growth by assumption. A lack of deposition by the precursor alone, or a window's upper end, is therefore no sign that it's stable. In the other limit, if its carbon can also become graphite with no barrier, which may be too easy, the precursor alone first goes on depositing at 350 °C in rev-vdW-DF2."}, {"member": "Ru(CH2CHCHCH2)(CO)3", "note": "No temperature can be given in r²SCAN+rVV10 and RPBE. With shared crowding, 873 K. As the precursor lands, a ligand already lets go of much of its hold on the metal, so its binding includes that, and its first barriers aren't those of the whole molecule. Whether a search finds such a form is partly chance, and can make similar precursors' binding differ by over 2 eV. The precursor's carbon has no sink in the model's main runs, so any that stays shuts the face, and limits the growth by assumption. A lack of deposition by the precursor alone, or a window's upper end, is therefore no sign that it's stable. In the other limit, if its carbon can also become graphite with no barrier, which may be too easy, the precursor alone first goes on depositing at 250 °C in rev-vdW-DF2.", "rev-vdW-DF2": 898.0, "optB88-vdW": 848.0}, {"member": "Ru(CH2CHCHCH2)(PhEt)", "note": "No temperature can be given in rev-vdW-DF2, r²SCAN+rVV10, optB88-vdW and RPBE. As the precursor lands, a ligand already lets go of much of its hold on the metal, so its binding includes that, and its first barriers aren't those of the whole molecule. Whether a search finds such a form is partly chance, and can make similar precursors' binding differ by over 2 eV. The precursor's carbon has no sink in the model's main runs, so any that stays shuts the face, and limits the growth by assumption. A lack of deposition by the precursor alone, or a window's upper end, is therefore no sign that it's stable. In the other limit, if its carbon can also become graphite with no barrier, which may be too easy, the precursor alone first goes on depositing at 200 °C in rev-vdW-DF2."}, {"member": "Ru(CH3)Cp(CO)2", "note": "No temperature can be given in rev-vdW-DF2, r²SCAN+rVV10, optB88-vdW and RPBE. The precursor's carbon has no sink in the model's main runs, so any that stays shuts the face, and limits the growth by assumption. A lack of deposition by the precursor alone, or a window's upper end, is therefore no sign that it's stable. In the other limit, if its carbon can also become graphite with no barrier, which may be too easy, the precursor alone first goes on depositing at 400 °C in rev-vdW-DF2."}, {"member": "Ru(CO)5", "note": "Perhaps lower in optB88-vdW and RPBE. The precursor's carbon has no sink in the model's main runs, so any that stays shuts the face, and limits the growth by assumption. A lack of deposition by the precursor alone, or a window's upper end, is therefore no sign that it's stable. In the other limit, if its carbon can also become graphite with no barrier, which may be too easy, the precursor alone first goes on depositing at 75 °C in rev-vdW-DF2.", "rev-vdW-DF2": 348.0}, {"member": "Ru(EtCp)(dmpd)", "note": "No temperature can be given in rev-vdW-DF2, r²SCAN+rVV10, optB88-vdW and RPBE. The precursor's carbon has no sink in the model's main runs, so any that stays shuts the face, and limits the growth by assumption. A lack of deposition by the precursor alone, or a window's upper end, is therefore no sign that it's stable. In the other limit, if its carbon can also become graphite with no barrier, which may be too easy, the precursor alone first goes on depositing at 250 °C in rev-vdW-DF2."}, {"member": "Ru(EtCp)2", "note": "No temperature can be given in rev-vdW-DF2, r²SCAN+rVV10, optB88-vdW and RPBE. The precursor's carbon has no sink in the model's main runs, so any that stays shuts the face, and limits the growth by assumption. A lack of deposition by the precursor alone, or a window's upper end, is therefore no sign that it's stable. In the other limit, if its carbon can also become graphite with no barrier, which may be too easy, the precursor alone first goes on depositing at 250 °C in rev-vdW-DF2."}, {"member": "Ru(Me-amd)2(CO)2", "note": "No temperature can be given in rev-vdW-DF2, r²SCAN+rVV10, optB88-vdW and RPBE. As the precursor lands, a ligand already lets go of much of its hold on the metal, so its binding includes that, and its first barriers aren't those of the whole molecule. Whether a search finds such a form is partly chance, and can make similar precursors' binding differ by over 2 eV. The precursor's carbon has no sink in the model's main runs, so any that stays shuts the face, and limits the growth by assumption. A lack of deposition by the precursor alone, or a window's upper end, is therefore no sign that it's stable."}, {"member": "Ru(MeCp)2", "note": "No temperature can be given in rev-vdW-DF2, r²SCAN+rVV10, optB88-vdW and RPBE. The precursor's carbon has no sink in the model's main runs, so any that stays shuts the face, and limits the growth by assumption. A lack of deposition by the precursor alone, or a window's upper end, is therefore no sign that it's stable. In the other limit, if its carbon can also become graphite with no barrier, which may be too easy, the precursor alone first goes on depositing at 375 °C in rev-vdW-DF2."}, {"member": "Ru(PF3)5", "note": "None up to 923 K in rev-vdW-DF2 and RPBE.", "r²SCAN+rVV10": 748.0, "optB88-vdW": 648.0}, {"member": "Ru(PhEt)(chd)", "note": "No temperature can be given in rev-vdW-DF2, r²SCAN+rVV10 and RPBE. The precursor's carbon has no sink in the model's main runs, so any that stays shuts the face, and limits the growth by assumption. A lack of deposition by the precursor alone, or a window's upper end, is therefore no sign that it's stable. In the other limit, if its carbon can also become graphite with no barrier, which may be too easy, the precursor alone first goes on depositing at 225 °C in rev-vdW-DF2.", "optB88-vdW": 773.0}, {"member": "Ru(acac)2(CO)2", "note": "No temperature can be given in rev-vdW-DF2, r²SCAN+rVV10, optB88-vdW and RPBE. The precursor's carbon has no sink in the model's main runs, so any that stays shuts the face, and limits the growth by assumption. A lack of deposition by the precursor alone, or a window's upper end, is therefore no sign that it's stable."}, {"member": "Ru(acac)3", "note": "No temperature can be given in rev-vdW-DF2, r²SCAN+rVV10, optB88-vdW and RPBE. The precursor's carbon has no sink in the model's main runs, so any that stays shuts the face, and limits the growth by assumption. A lack of deposition by the precursor alone, or a window's upper end, is therefore no sign that it's stable."}, {"member": "Ru(chd)(CO)3", "note": "The precursor's carbon has no sink in the model's main runs, so any that stays shuts the face, and limits the growth by assumption. A lack of deposition by the precursor alone, or a window's upper end, is therefore no sign that it's stable.", "optB88-vdW": 348.0}, {"member": "Ru(cod)(CO)3", "note": "No temperature can be given in rev-vdW-DF2, r²SCAN+rVV10 and RPBE. The precursor's carbon has no sink in the model's main runs, so any that stays shuts the face, and limits the growth by assumption. A lack of deposition by the precursor alone, or a window's upper end, is therefore no sign that it's stable. In the other limit, if its carbon can also become graphite with no barrier, which may be too easy, the precursor alone first goes on depositing at 325 °C in rev-vdW-DF2.", "optB88-vdW": 923.0}, {"member": "Ru(cymene)(chd)", "note": "No temperature can be given in rev-vdW-DF2, r²SCAN+rVV10, optB88-vdW and RPBE. The precursor's carbon has no sink in the model's main runs, so any that stays shuts the face, and limits the growth by assumption. A lack of deposition by the precursor alone, or a window's upper end, is therefore no sign that it's stable. In the other limit, if its carbon can also become graphite with no barrier, which may be too easy, the precursor alone first goes on depositing at 250 °C in rev-vdW-DF2."}, {"member": "Ru(cymene)(tmm)", "note": "No temperature can be given in rev-vdW-DF2, r²SCAN+rVV10, optB88-vdW and RPBE. The precursor's carbon has no sink in the model's main runs, so any that stays shuts the face, and limits the growth by assumption. A lack of deposition by the precursor alone, or a window's upper end, is therefore no sign that it's stable. In the other limit, if its carbon can also become graphite with no barrier, which may be too easy, the precursor alone first goes on depositing at 250 °C in rev-vdW-DF2."}, {"member": "Ru(dmbd)(CO)3", "note": "No temperature can be given in RPBE. With shared crowding, 673 K. The precursor's carbon has no sink in the model's main runs, so any that stays shuts the face, and limits the growth by assumption. A lack of deposition by the precursor alone, or a window's upper end, is therefore no sign that it's stable. In the other limit, if its carbon can also become graphite with no barrier, which may be too easy, the precursor alone first goes on depositing at 275 °C in rev-vdW-DF2.", "rev-vdW-DF2": 698.0, "r²SCAN+rVV10": 723.0, "optB88-vdW": 673.0}, {"member": "Ru(dmpd)2", "note": "No temperature can be given in rev-vdW-DF2, r²SCAN+rVV10, optB88-vdW and RPBE. The precursor's carbon has no sink in the model's main runs, so any that stays shuts the face, and limits the growth by assumption. A lack of deposition by the precursor alone, or a window's upper end, is therefore no sign that it's stable. In the other limit, if its carbon can also become graphite with no barrier, which may be too easy, the precursor alone first goes on depositing at 200 °C in rev-vdW-DF2."}, {"member": "Ru(hfac)2(CO)2", "note": "No temperature can be given in rev-vdW-DF2, r²SCAN+rVV10, optB88-vdW and RPBE. The precursor's carbon has no sink in the model's main runs, so any that stays shuts the face, and limits the growth by assumption. A lack of deposition by the precursor alone, or a window's upper end, is therefore no sign that it's stable. In the other limit, if its carbon can also become graphite with no barrier, which may be too easy, the precursor alone still stops up to 650 °C in rev-vdW-DF2. Other residues, or fragments that don't reach bare C, can still shut the face, so that is no sign of stability either."}, {"member": "Ru(tmm)(CO)3", "note": "No temperature can be given in RPBE. With shared crowding, 598 K. The precursor's carbon has no sink in the model's main runs, so any that stays shuts the face, and limits the growth by assumption. A lack of deposition by the precursor alone, or a window's upper end, is therefore no sign that it's stable. In the other limit, if its carbon can also become graphite with no barrier, which may be too easy, the precursor alone first goes on depositing at 300 °C in rev-vdW-DF2.", "rev-vdW-DF2": 623.0, "r²SCAN+rVV10": 648.0, "optB88-vdW": 598.0}, {"member": "Ru3(CO)12", "note": "Perhaps lower in RPBE. The precursor's carbon has no sink in the model's main runs, so any that stays shuts the face, and limits the growth by assumption. A lack of deposition by the precursor alone, or a window's upper end, is therefore no sign that it's stable.", "optB88-vdW": 348.0}, {"member": "RuCl4", "note": "RuCl3 (which is assumed to be as volatile as RuI3) leaves as fast as its vapour pressure in the model allows at 400 to 575 °C in rev-vdW-DF2; 350 to 600 °C in r²SCAN+rVV10; 425 to 625 °C in optB88-vdW. That rate is an upper bound, and the pressure can be several powers of ten off, so any etching, onset or end of growth there is unsure. Each functional takes free RuCl4 at its own lowest spin, with 0 unpaired electrons in rev-vdW-DF2, but 4 in r²SCAN+rVV10. On the face they all began from rev-vdW-DF2's spin, so one that favours another may bind it too weakly, by up to several tenths of an eV.", "rev-vdW-DF2": 498.0, "r²SCAN+rVV10": 573.0, "optB88-vdW": 498.0, "RPBE": 698.0}, {"member": "RuCp2", "note": "No temperature can be given in rev-vdW-DF2, r²SCAN+rVV10, optB88-vdW and RPBE. The precursor's carbon has no sink in the model's main runs, so any that stays shuts the face, and limits the growth by assumption. A lack of deposition by the precursor alone, or a window's upper end, is therefore no sign that it's stable. In the other limit, if its carbon can also become graphite with no barrier, which may be too easy, the precursor alone first goes on depositing at 375 °C in rev-vdW-DF2."}, {"member": "RuF5", "note": "None up to 923 K in rev-vdW-DF2, r²SCAN+rVV10, optB88-vdW and RPBE. That rate is an upper bound, and the pressure can be several powers of ten off, so any etching, onset or end of growth there is unsure."}, {"member": "RuH2(PF3)4", "note": "None up to 923 K in RPBE. Perhaps lower in rev-vdW-DF2, r²SCAN+rVV10 and optB88-vdW."}, {"member": "RuO4", "note": "None up to 923 K in rev-vdW-DF2 and RPBE. RuO3 leaves as fast as its vapour pressure in the model allows at 425 to 650 °C in rev-vdW-DF2; 625 to 650 °C in r²SCAN+rVV10; 450 to 650 °C in optB88-vdW. That rate is an upper bound, and the pressure can be several powers of ten off, so any etching, onset or end of growth there is unsure.", "r²SCAN+rVV10": 823.0, "optB88-vdW": 898.0}, {"member": "RuOF4", "note": "None up to 923 K in rev-vdW-DF2, r²SCAN+rVV10, optB88-vdW and RPBE. Its outcome depends on steps whose tops weren't found. That rate is an upper bound, and the pressure can be several powers of ten off, so any etching, onset or end of growth there is unsure."}, {"member": "[RuCl2(CO)3]2", "note": "The precursor's carbon has no sink in the model's main runs, so any that stays shuts the face, and limits the growth by assumption. A lack of deposition by the precursor alone, or a window's upper end, is therefore no sign that it's stable. In the other limit, if its carbon can also become graphite with no barrier, which may be too easy, the precursor alone first goes on depositing at 300 °C in rev-vdW-DF2. RuCl3 (which is assumed to be as volatile as RuI3) leaves as fast as its vapour pressure in the model allows at 425 to 475 °C in rev-vdW-DF2; 375 to 550 °C in r²SCAN+rVV10; 425 to 525 °C in optB88-vdW. That rate is an upper bound, and the pressure can be several powers of ten off, so any etching, onset or end of growth there is unsure.", "rev-vdW-DF2": 573.0, "r²SCAN+rVV10": 623.0, "optB88-vdW": 598.0, "RPBE": 623.0}]}, {"quantity": "the lowest temperature at which one dose of the precursor by itself leaves a C atom a nm² in broken ligands, in K", "methods_and_checks": ["Our own mean-field simulations of thermal ALD on one face of the film, every 25 °C from 50 to 650 °C, with rate constants from plane-wave DFT: rev-vdW-DF2's structures and vibrations, and each functional's single points. The model has only the film's own surface and buries free carbon only where a quantity says so, so it can miss the decomposition that ends a real window. It assumes that by-products never return, so that an uphill cycle can run, that a dose of Si or B limits itself, and that just one layer of a compound film can react in a cycle, and mixes freely. It also assumes that H and a co-reactant's own species don't crowd the precursor's, though in DFT's layers they do. Many windows rest on that, so a note gives rev-vdW-DF2's value with shared crowding where it differs. Each cycle has its own list of steps, whose choice can change a carbon-bearing precursor's growth hundreds of times, and decide whether there is any. A full layer can jam, since a step's products need their whole size in it, which can give a false lack of growth. Growth can be very sensitive to those sizes: making one residue 7% smaller cut one cycle's a hundredfold, and giving fragments that differ only in H their own sizes, in place of one, moved some onsets by over 200 K, in several functionals alike. Growth counts as the film's where it's near its composition, the precursor doesn't go on depositing with its residues, and no one foreign solid stays favoured, with over one atom a nm² of its foreign elements on the face, through all the doses (in unlimited growth, the precursor's) of the last cycle, or of most of the last ones where they swing. One usually is after some dose, so a real film may be impure. Growth doesn't count as self-limited where a longer dose of the precursor, or of a co-reactant with Al or Zn, was found to raise the deposit steeply, to several layers. All four functionals put every checked deposition from a halide, a carbonyl or RuO4 too far uphill, by about half of its enthalpy's mean size, so a lack of growth, or etching, may be false even where they agree. This model missed our pass mark against published processes (70% of each outcome right, and temperatures within 50 K, better than guessing their median and 75% in order). So did an earlier version, whose cases guided its changes. It ran at its own doses, on flat faces, and is fitted to no case, but wasn't built blind to any. Growth counted, self-limited or not, at any temperature that the paper tried, unless one foreign solid stayed favoured. The figures are rev-vdW-DF2's. Its new cases are too few for a pass. Of 6 processes that grew the metal, it grew it in 3, but all of those are just old cases with one more dose. In 6 that grew an oxide or a nitride, it grew no metal, but nothing else either. For 7 precursors, its temperatures of decomposition were a mean 219 K from the published ones (42% of the absolute temperature; +162 K with its sign), or 120 K (23%; +40 K) if their carbon can become graphite, against 85 K for guessing their median. Many of the published ones are only upper bounds, and one is disputed. On the old cases, which are no test of the changes, it grew the metal in 19 of the 24 that did (RPBE in 4, and rev-vdW-DF2 in 2 if every adsorbate crowds every other), and wrongly in 3 of the 11 that didn't. It was off by 78 K (16%; +58 K) in 18 lowest reported temperatures of growth, against 47 K for guessing, and by 267 K (50%; +255 K) in 8 of decomposition, or 126 K (24%; +37 K) with graphite, against 86 K. Temperatures outside 50 to 650 °C count as those ends, and without graphite 9 of the 15 precursors didn't decompose below 650 °C. Most of the processes that grew the metal burn the ligands of Ru, Rh or Ir, and none confirms the model's growth from a chloride, or of a silicide or an aluminide. The model also missed our pass mark on published processes for Co, Cu, Ni, Pt, W and four nitrides, with no silicide or aluminide among them. They were listed beforehand, but the model was then changed after runs on closely related cycles, and a few weren't calculated. In rev-vdW-DF2 it grew the metal in 13 of 15 that did (7 if every adsorbate crowds every other, and 4 in RPBE), though two of those were only a Cu precursor's own decomposition. The count stayed at 13 until more of nitrogen's steps were added, which made it 14, but that came after these results had been seen, so the gain is no test. It grew the metal in just 2 of 12 more that had been set aside as poorer tests. It grew a conducting nitride in 2 of 10 that did, and only from 450 °C. Of 28 that gave an oxide, another nitride or nothing, it wrongly grew the conductor in 11 (4 with that crowding), and nothing in 14. With O₂ or O₃ as the only co-reactant, all 12 processes of Co, Cu, Ni and W really gave oxides, but it gave the metal in 7. It was off by a mean 122 K (23% of the absolute temperature; +89 K with its sign) in 11 lowest reported temperatures of growth, most of all on the nitrides, against 79 K for guessing their median. In 11 temperatures of decomposition, many only bounds and none on Cu or Ni, it was off by 264 K (51%; +264 K), or 135 K (26%; +84 K) with graphite, against 66 K. Those figures count as 650 °C the 2 that didn't grow below that, and the 7 that didn't decompose (1 with graphite)."], "members": [{"member": "Ru(C2H5)Cp(CO)2", "note": "Perhaps lower in rev-vdW-DF2, r²SCAN+rVV10, optB88-vdW and RPBE. The precursor's carbon has no sink in the model's main runs, so any that stays shuts the face, and limits the growth by assumption. A lack of deposition by the precursor alone, or a window's upper end, is therefore no sign that it's stable. In the other limit, if its carbon can also become graphite with no barrier, which may be too easy, the precursor alone first goes on depositing at 375 °C in rev-vdW-DF2."}, {"member": "Ru(C6H6)(chd)", "note": "None up to 923 K in RPBE. Perhaps lower in rev-vdW-DF2, r²SCAN+rVV10 and optB88-vdW. The precursor's carbon has no sink in the model's main runs, so any that stays shuts the face, and limits the growth by assumption. A lack of deposition by the precursor alone, or a window's upper end, is therefore no sign that it's stable. In the other limit, if its carbon can also become graphite with no barrier, which may be too easy, the precursor alone first goes on depositing at 50 °C in rev-vdW-DF2."}, {"member": "Ru(C6H6)(tmm)", "note": "None up to 923 K in RPBE. Perhaps lower in rev-vdW-DF2, r²SCAN+rVV10 and optB88-vdW. The precursor's carbon has no sink in the model's main runs, so any that stays shuts the face, and limits the growth by assumption. A lack of deposition by the precursor alone, or a window's upper end, is therefore no sign that it's stable. In the other limit, if its carbon can also become graphite with no barrier, which may be too easy, the precursor alone first goes on depositing at 275 °C in rev-vdW-DF2."}, {"member": "Ru(CH2CHCH2)2(cod)", "note": "None up to 923 K in RPBE. Perhaps lower in rev-vdW-DF2, r²SCAN+rVV10 and optB88-vdW. The precursor's carbon has no sink in the model's main runs, so any that stays shuts the face, and limits the growth by assumption. A lack of deposition by the precursor alone, or a window's upper end, is therefore no sign that it's stable. In the other limit, if its carbon can also become graphite with no barrier, which may be too easy, the precursor alone first goes on depositing at 350 °C in rev-vdW-DF2."}, {"member": "Ru(CH2CHCHCH2)(CO)3", "note": "Perhaps lower in rev-vdW-DF2, r²SCAN+rVV10, optB88-vdW and RPBE. As the precursor lands, a ligand already lets go of much of its hold on the metal, so its binding includes that, and its first barriers aren't those of the whole molecule. Whether a search finds such a form is partly chance, and can make similar precursors' binding differ by over 2 eV. The precursor's carbon has no sink in the model's main runs, so any that stays shuts the face, and limits the growth by assumption. A lack of deposition by the precursor alone, or a window's upper end, is therefore no sign that it's stable. In the other limit, if its carbon can also become graphite with no barrier, which may be too easy, the precursor alone first goes on depositing at 250 °C in rev-vdW-DF2."}, {"member": "Ru(CH2CHCHCH2)(PhEt)", "note": "Perhaps lower in rev-vdW-DF2, r²SCAN+rVV10, optB88-vdW and RPBE. As the precursor lands, a ligand already lets go of much of its hold on the metal, so its binding includes that, and its first barriers aren't those of the whole molecule. Whether a search finds such a form is partly chance, and can make similar precursors' binding differ by over 2 eV. The precursor's carbon has no sink in the model's main runs, so any that stays shuts the face, and limits the growth by assumption. A lack of deposition by the precursor alone, or a window's upper end, is therefore no sign that it's stable. In the other limit, if its carbon can also become graphite with no barrier, which may be too easy, the precursor alone first goes on depositing at 200 °C in rev-vdW-DF2."}, {"member": "Ru(CH3)Cp(CO)2", "note": "Perhaps lower in rev-vdW-DF2, r²SCAN+rVV10, optB88-vdW and RPBE. The precursor's carbon has no sink in the model's main runs, so any that stays shuts the face, and limits the growth by assumption. A lack of deposition by the precursor alone, or a window's upper end, is therefore no sign that it's stable. In the other limit, if its carbon can also become graphite with no barrier, which may be too easy, the precursor alone first goes on depositing at 400 °C in rev-vdW-DF2."}, {"member": "Ru(CO)5", "note": "None up to 923 K in RPBE. The precursor's carbon has no sink in the model's main runs, so any that stays shuts the face, and limits the growth by assumption. A lack of deposition by the precursor alone, or a window's upper end, is therefore no sign that it's stable. In the other limit, if its carbon can also become graphite with no barrier, which may be too easy, the precursor alone first goes on depositing at 75 °C in rev-vdW-DF2.", "rev-vdW-DF2": 848.0, "r²SCAN+rVV10": 898.0, "optB88-vdW": 848.0}, {"member": "Ru(EtCp)(dmpd)", "note": "None up to 923 K in RPBE. Perhaps lower in rev-vdW-DF2, r²SCAN+rVV10 and optB88-vdW. The precursor's carbon has no sink in the model's main runs, so any that stays shuts the face, and limits the growth by assumption. A lack of deposition by the precursor alone, or a window's upper end, is therefore no sign that it's stable. In the other limit, if its carbon can also become graphite with no barrier, which may be too easy, the precursor alone first goes on depositing at 250 °C in rev-vdW-DF2."}, {"member": "Ru(EtCp)2", "note": "None up to 923 K in RPBE. Perhaps lower in rev-vdW-DF2, r²SCAN+rVV10 and optB88-vdW. The precursor's carbon has no sink in the model's main runs, so any that stays shuts the face, and limits the growth by assumption. A lack of deposition by the precursor alone, or a window's upper end, is therefore no sign that it's stable. In the other limit, if its carbon can also become graphite with no barrier, which may be too easy, the precursor alone first goes on depositing at 250 °C in rev-vdW-DF2."}, {"member": "Ru(Me-amd)2(CO)2", "note": "Perhaps lower in rev-vdW-DF2, r²SCAN+rVV10, optB88-vdW and RPBE. As the precursor lands, a ligand already lets go of much of its hold on the metal, so its binding includes that, and its first barriers aren't those of the whole molecule. Whether a search finds such a form is partly chance, and can make similar precursors' binding differ by over 2 eV. The precursor's carbon has no sink in the model's main runs, so any that stays shuts the face, and limits the growth by assumption. A lack of deposition by the precursor alone, or a window's upper end, is therefore no sign that it's stable."}, {"member": "Ru(MeCp)2", "note": "None up to 923 K in RPBE. Perhaps lower in rev-vdW-DF2, r²SCAN+rVV10 and optB88-vdW. The precursor's carbon has no sink in the model's main runs, so any that stays shuts the face, and limits the growth by assumption. A lack of deposition by the precursor alone, or a window's upper end, is therefore no sign that it's stable. In the other limit, if its carbon can also become graphite with no barrier, which may be too easy, the precursor alone first goes on depositing at 375 °C in rev-vdW-DF2."}, {"member": "Ru(PhEt)(chd)", "note": "None up to 923 K in RPBE. Perhaps lower in rev-vdW-DF2, r²SCAN+rVV10 and optB88-vdW. The precursor's carbon has no sink in the model's main runs, so any that stays shuts the face, and limits the growth by assumption. A lack of deposition by the precursor alone, or a window's upper end, is therefore no sign that it's stable. In the other limit, if its carbon can also become graphite with no barrier, which may be too easy, the precursor alone first goes on depositing at 225 °C in rev-vdW-DF2."}, {"member": "Ru(acac)2(CO)2", "note": "None up to 923 K in RPBE. Perhaps lower in rev-vdW-DF2, r²SCAN+rVV10 and optB88-vdW. The precursor's carbon has no sink in the model's main runs, so any that stays shuts the face, and limits the growth by assumption. A lack of deposition by the precursor alone, or a window's upper end, is therefore no sign that it's stable."}, {"member": "Ru(acac)3", "note": "None up to 923 K in RPBE. Perhaps lower in rev-vdW-DF2, r²SCAN+rVV10 and optB88-vdW. The precursor's carbon has no sink in the model's main runs, so any that stays shuts the face, and limits the growth by assumption. A lack of deposition by the precursor alone, or a window's upper end, is therefore no sign that it's stable."}, {"member": "Ru(chd)(CO)3", "note": "With shared crowding, 623 K. The precursor's carbon has no sink in the model's main runs, so any that stays shuts the face, and limits the growth by assumption. A lack of deposition by the precursor alone, or a window's upper end, is therefore no sign that it's stable.", "rev-vdW-DF2": 598.0, "r²SCAN+rVV10": 623.0, "optB88-vdW": 573.0}, {"member": "Ru(cod)(CO)3", "note": "Perhaps lower in rev-vdW-DF2, r²SCAN+rVV10, optB88-vdW and RPBE. The precursor's carbon has no sink in the model's main runs, so any that stays shuts the face, and limits the growth by assumption. A lack of deposition by the precursor alone, or a window's upper end, is therefore no sign that it's stable. In the other limit, if its carbon can also become graphite with no barrier, which may be too easy, the precursor alone first goes on depositing at 325 °C in rev-vdW-DF2."}, {"member": "Ru(cymene)(chd)", "note": "None up to 923 K in RPBE. Perhaps lower in rev-vdW-DF2, r²SCAN+rVV10 and optB88-vdW. The precursor's carbon has no sink in the model's main runs, so any that stays shuts the face, and limits the growth by assumption. A lack of deposition by the precursor alone, or a window's upper end, is therefore no sign that it's stable. In the other limit, if its carbon can also become graphite with no barrier, which may be too easy, the precursor alone first goes on depositing at 250 °C in rev-vdW-DF2."}, {"member": "Ru(cymene)(tmm)", "note": "None up to 923 K in RPBE. Perhaps lower in rev-vdW-DF2, r²SCAN+rVV10 and optB88-vdW. The precursor's carbon has no sink in the model's main runs, so any that stays shuts the face, and limits the growth by assumption. A lack of deposition by the precursor alone, or a window's upper end, is therefore no sign that it's stable. In the other limit, if its carbon can also become graphite with no barrier, which may be too easy, the precursor alone first goes on depositing at 250 °C in rev-vdW-DF2."}, {"member": "Ru(dmbd)(CO)3", "note": "Perhaps lower in rev-vdW-DF2, r²SCAN+rVV10, optB88-vdW and RPBE. The precursor's carbon has no sink in the model's main runs, so any that stays shuts the face, and limits the growth by assumption. A lack of deposition by the precursor alone, or a window's upper end, is therefore no sign that it's stable. In the other limit, if its carbon can also become graphite with no barrier, which may be too easy, the precursor alone first goes on depositing at 275 °C in rev-vdW-DF2."}, {"member": "Ru(dmpd)2", "note": "None up to 923 K in RPBE. Perhaps lower in rev-vdW-DF2, r²SCAN+rVV10 and optB88-vdW. The precursor's carbon has no sink in the model's main runs, so any that stays shuts the face, and limits the growth by assumption. A lack of deposition by the precursor alone, or a window's upper end, is therefore no sign that it's stable. In the other limit, if its carbon can also become graphite with no barrier, which may be too easy, the precursor alone first goes on depositing at 200 °C in rev-vdW-DF2."}, {"member": "Ru(hfac)2(CO)2", "note": "None up to 923 K in RPBE. Perhaps lower in optB88-vdW. The precursor's carbon has no sink in the model's main runs, so any that stays shuts the face, and limits the growth by assumption. A lack of deposition by the precursor alone, or a window's upper end, is therefore no sign that it's stable. In the other limit, if its carbon can also become graphite with no barrier, which may be too easy, the precursor alone still stops up to 650 °C in rev-vdW-DF2. Other residues, or fragments that don't reach bare C, can still shut the face, so that is no sign of stability either.", "rev-vdW-DF2": 348.0}, {"member": "Ru(tmm)(CO)3", "note": "Perhaps lower in rev-vdW-DF2, r²SCAN+rVV10, optB88-vdW and RPBE. The precursor's carbon has no sink in the model's main runs, so any that stays shuts the face, and limits the growth by assumption. A lack of deposition by the precursor alone, or a window's upper end, is therefore no sign that it's stable. In the other limit, if its carbon can also become graphite with no barrier, which may be too easy, the precursor alone first goes on depositing at 300 °C in rev-vdW-DF2."}, {"member": "Ru3(CO)12", "note": "None up to 923 K in RPBE. The precursor's carbon has no sink in the model's main runs, so any that stays shuts the face, and limits the growth by assumption. A lack of deposition by the precursor alone, or a window's upper end, is therefore no sign that it's stable.", "rev-vdW-DF2": 848.0, "r²SCAN+rVV10": 898.0, "optB88-vdW": 848.0}, {"member": "RuCp2", "note": "None up to 923 K in RPBE. Perhaps lower in rev-vdW-DF2, r²SCAN+rVV10 and optB88-vdW. The precursor's carbon has no sink in the model's main runs, so any that stays shuts the face, and limits the growth by assumption. A lack of deposition by the precursor alone, or a window's upper end, is therefore no sign that it's stable. In the other limit, if its carbon can also become graphite with no barrier, which may be too easy, the precursor alone first goes on depositing at 375 °C in rev-vdW-DF2."}, {"member": "[RuCl2(CO)3]2", "note": "None up to 923 K in rev-vdW-DF2, r²SCAN+rVV10, optB88-vdW and RPBE. The precursor's carbon has no sink in the model's main runs, so any that stays shuts the face, and limits the growth by assumption. A lack of deposition by the precursor alone, or a window's upper end, is therefore no sign that it's stable. In the other limit, if its carbon can also become graphite with no barrier, which may be too easy, the precursor alone first goes on depositing at 300 °C in rev-vdW-DF2. RuCl3 (which is assumed to be as volatile as RuI3) leaves as fast as its vapour pressure in the model allows at 425 to 475 °C in rev-vdW-DF2; 375 to 550 °C in r²SCAN+rVV10; 425 to 525 °C in optB88-vdW. That rate is an upper bound, and the pressure can be several powers of ten off, so any etching, onset or end of growth there is unsure."}]}, {"quantity": "the lowest temperature at which the precursor by itself goes on depositing if its carbon can also become graphite with no barrier, in K", "methods_and_checks": ["Our own mean-field simulations of thermal ALD on one face of the film, every 25 °C from 50 to 650 °C, with rate constants from plane-wave DFT: rev-vdW-DF2's structures and vibrations, and each functional's single points. The model has only the film's own surface and buries free carbon only where a quantity says so, so it can miss the decomposition that ends a real window. It assumes that by-products never return, so that an uphill cycle can run, that a dose of Si or B limits itself, and that just one layer of a compound film can react in a cycle, and mixes freely. It also assumes that H and a co-reactant's own species don't crowd the precursor's, though in DFT's layers they do. Many windows rest on that, so a note gives rev-vdW-DF2's value with shared crowding where it differs. Each cycle has its own list of steps, whose choice can change a carbon-bearing precursor's growth hundreds of times, and decide whether there is any. A full layer can jam, since a step's products need their whole size in it, which can give a false lack of growth. Growth can be very sensitive to those sizes: making one residue 7% smaller cut one cycle's a hundredfold, and giving fragments that differ only in H their own sizes, in place of one, moved some onsets by over 200 K, in several functionals alike. Growth counts as the film's where it's near its composition, the precursor doesn't go on depositing with its residues, and no one foreign solid stays favoured, with over one atom a nm² of its foreign elements on the face, through all the doses (in unlimited growth, the precursor's) of the last cycle, or of most of the last ones where they swing. One usually is after some dose, so a real film may be impure. Growth doesn't count as self-limited where a longer dose of the precursor, or of a co-reactant with Al or Zn, was found to raise the deposit steeply, to several layers. All four functionals put every checked deposition from a halide, a carbonyl or RuO4 too far uphill, by about half of its enthalpy's mean size, so a lack of growth, or etching, may be false even where they agree. This model missed our pass mark against published processes (70% of each outcome right, and temperatures within 50 K, better than guessing their median and 75% in order). So did an earlier version, whose cases guided its changes. It ran at its own doses, on flat faces, and is fitted to no case, but wasn't built blind to any. Growth counted, self-limited or not, at any temperature that the paper tried, unless one foreign solid stayed favoured. The figures are rev-vdW-DF2's. Its new cases are too few for a pass. Of 6 processes that grew the metal, it grew it in 3, but all of those are just old cases with one more dose. In 6 that grew an oxide or a nitride, it grew no metal, but nothing else either. For 7 precursors, its temperatures of decomposition were a mean 219 K from the published ones (42% of the absolute temperature; +162 K with its sign), or 120 K (23%; +40 K) if their carbon can become graphite, against 85 K for guessing their median. Many of the published ones are only upper bounds, and one is disputed. On the old cases, which are no test of the changes, it grew the metal in 19 of the 24 that did (RPBE in 4, and rev-vdW-DF2 in 2 if every adsorbate crowds every other), and wrongly in 3 of the 11 that didn't. It was off by 78 K (16%; +58 K) in 18 lowest reported temperatures of growth, against 47 K for guessing, and by 267 K (50%; +255 K) in 8 of decomposition, or 126 K (24%; +37 K) with graphite, against 86 K. Temperatures outside 50 to 650 °C count as those ends, and without graphite 9 of the 15 precursors didn't decompose below 650 °C. Most of the processes that grew the metal burn the ligands of Ru, Rh or Ir, and none confirms the model's growth from a chloride, or of a silicide or an aluminide. The model also missed our pass mark on published processes for Co, Cu, Ni, Pt, W and four nitrides, with no silicide or aluminide among them. They were listed beforehand, but the model was then changed after runs on closely related cycles, and a few weren't calculated. In rev-vdW-DF2 it grew the metal in 13 of 15 that did (7 if every adsorbate crowds every other, and 4 in RPBE), though two of those were only a Cu precursor's own decomposition. The count stayed at 13 until more of nitrogen's steps were added, which made it 14, but that came after these results had been seen, so the gain is no test. It grew the metal in just 2 of 12 more that had been set aside as poorer tests. It grew a conducting nitride in 2 of 10 that did, and only from 450 °C. Of 28 that gave an oxide, another nitride or nothing, it wrongly grew the conductor in 11 (4 with that crowding), and nothing in 14. With O₂ or O₃ as the only co-reactant, all 12 processes of Co, Cu, Ni and W really gave oxides, but it gave the metal in 7. It was off by a mean 122 K (23% of the absolute temperature; +89 K with its sign) in 11 lowest reported temperatures of growth, most of all on the nitrides, against 79 K for guessing their median. In 11 temperatures of decomposition, many only bounds and none on Cu or Ni, it was off by 264 K (51%; +264 K), or 135 K (26%; +84 K) with graphite, against 66 K. Those figures count as 650 °C the 2 that didn't grow below that, and the 7 that didn't decompose (1 with graphite)."], "members": [{"member": "Ru(C2H5)Cp(CO)2", "note": "With shared crowding, 623 K. The precursor's carbon has no sink in the model's main runs, so any that stays shuts the face, and limits the growth by assumption. A lack of deposition by the precursor alone, or a window's upper end, is therefore no sign that it's stable. In the other limit, if its carbon can also become graphite with no barrier, which may be too easy, the precursor alone first goes on depositing at 375 °C in rev-vdW-DF2.", "rev-vdW-DF2": 648.0, "r²SCAN+rVV10": 673.0, "optB88-vdW": 623.0, "RPBE": 573.0}, {"member": "Ru(C6H6)(chd)", "note": "No temperature can be given in RPBE. Perhaps lower in rev-vdW-DF2, r²SCAN+rVV10 and optB88-vdW. The precursor's carbon has no sink in the model's main runs, so any that stays shuts the face, and limits the growth by assumption. A lack of deposition by the precursor alone, or a window's upper end, is therefore no sign that it's stable. In the other limit, if its carbon can also become graphite with no barrier, which may be too easy, the precursor alone first goes on depositing at 50 °C in rev-vdW-DF2."}, {"member": "Ru(C6H6)(tmm)", "note": "No temperature can be given in RPBE. The precursor's carbon has no sink in the model's main runs, so any that stays shuts the face, and limits the growth by assumption. A lack of deposition by the precursor alone, or a window's upper end, is therefore no sign that it's stable. In the other limit, if its carbon can also become graphite with no barrier, which may be too easy, the precursor alone first goes on depositing at 275 °C in rev-vdW-DF2.", "rev-vdW-DF2": 548.0, "r²SCAN+rVV10": 523.0, "optB88-vdW": 548.0}, {"member": "Ru(CH2CHCH2)2(cod)", "note": "No temperature can be given in RPBE. The precursor's carbon has no sink in the model's main runs, so any that stays shuts the face, and limits the growth by assumption. A lack of deposition by the precursor alone, or a window's upper end, is therefore no sign that it's stable. In the other limit, if its carbon can also become graphite with no barrier, which may be too easy, the precursor alone first goes on depositing at 350 °C in rev-vdW-DF2.", "rev-vdW-DF2": 623.0, "r²SCAN+rVV10": 648.0, "optB88-vdW": 598.0}, {"member": "Ru(CH2CHCHCH2)(CO)3", "note": "As the precursor lands, a ligand already lets go of much of its hold on the metal, so its binding includes that, and its first barriers aren't those of the whole molecule. Whether a search finds such a form is partly chance, and can make similar precursors' binding differ by over 2 eV. The precursor's carbon has no sink in the model's main runs, so any that stays shuts the face, and limits the growth by assumption. A lack of deposition by the precursor alone, or a window's upper end, is therefore no sign that it's stable. In the other limit, if its carbon can also become graphite with no barrier, which may be too easy, the precursor alone first goes on depositing at 250 °C in rev-vdW-DF2.", "rev-vdW-DF2": 523.0, "r²SCAN+rVV10": 523.0, "optB88-vdW": 523.0, "RPBE": 448.0}, {"member": "Ru(CH2CHCHCH2)(PhEt)", "note": "As the precursor lands, a ligand already lets go of much of its hold on the metal, so its binding includes that, and its first barriers aren't those of the whole molecule. Whether a search finds such a form is partly chance, and can make similar precursors' binding differ by over 2 eV. The precursor's carbon has no sink in the model's main runs, so any that stays shuts the face, and limits the growth by assumption. A lack of deposition by the precursor alone, or a window's upper end, is therefore no sign that it's stable. In the other limit, if its carbon can also become graphite with no barrier, which may be too easy, the precursor alone first goes on depositing at 200 °C in rev-vdW-DF2.", "rev-vdW-DF2": 473.0, "r²SCAN+rVV10": 498.0, "optB88-vdW": 523.0, "RPBE": 448.0}, {"member": "Ru(CH3)Cp(CO)2", "note": "With shared crowding, 648 K. The precursor's carbon has no sink in the model's main runs, so any that stays shuts the face, and limits the growth by assumption. A lack of deposition by the precursor alone, or a window's upper end, is therefore no sign that it's stable. In the other limit, if its carbon can also become graphite with no barrier, which may be too easy, the precursor alone first goes on depositing at 400 °C in rev-vdW-DF2.", "rev-vdW-DF2": 673.0, "r²SCAN+rVV10": 723.0, "optB88-vdW": 673.0, "RPBE": 573.0}, {"member": "Ru(CO)5", "note": "Perhaps lower in optB88-vdW and RPBE. The precursor's carbon has no sink in the model's main runs, so any that stays shuts the face, and limits the growth by assumption. A lack of deposition by the precursor alone, or a window's upper end, is therefore no sign that it's stable. In the other limit, if its carbon can also become graphite with no barrier, which may be too easy, the precursor alone first goes on depositing at 75 °C in rev-vdW-DF2.", "rev-vdW-DF2": 348.0}, {"member": "Ru(EtCp)(dmpd)", "note": "No temperature can be given in RPBE. The precursor's carbon has no sink in the model's main runs, so any that stays shuts the face, and limits the growth by assumption. A lack of deposition by the precursor alone, or a window's upper end, is therefore no sign that it's stable. In the other limit, if its carbon can also become graphite with no barrier, which may be too easy, the precursor alone first goes on depositing at 250 °C in rev-vdW-DF2.", "rev-vdW-DF2": 523.0, "r²SCAN+rVV10": 548.0, "optB88-vdW": 523.0}, {"member": "Ru(EtCp)2", "note": "No temperature can be given in RPBE. With shared crowding, 548 K. The precursor's carbon has no sink in the model's main runs, so any that stays shuts the face, and limits the growth by assumption. A lack of deposition by the precursor alone, or a window's upper end, is therefore no sign that it's stable. In the other limit, if its carbon can also become graphite with no barrier, which may be too easy, the precursor alone first goes on depositing at 250 °C in rev-vdW-DF2.", "rev-vdW-DF2": 523.0, "r²SCAN+rVV10": 523.0, "optB88-vdW": 523.0}, {"member": "Ru(Me-amd)2(CO)2", "note": "No temperature can be given in RPBE. As the precursor lands, a ligand already lets go of much of its hold on the metal, so its binding includes that, and its first barriers aren't those of the whole molecule. Whether a search finds such a form is partly chance, and can make similar precursors' binding differ by over 2 eV. The precursor's carbon has no sink in the model's main runs, so any that stays shuts the face, and limits the growth by assumption. A lack of deposition by the precursor alone, or a window's upper end, is therefore no sign that it's stable.", "rev-vdW-DF2": 448.0, "r²SCAN+rVV10": 473.0, "optB88-vdW": 448.0}, {"member": "Ru(MeCp)2", "note": "No temperature can be given in RPBE. The precursor's carbon has no sink in the model's main runs, so any that stays shuts the face, and limits the growth by assumption. A lack of deposition by the precursor alone, or a window's upper end, is therefore no sign that it's stable. In the other limit, if its carbon can also become graphite with no barrier, which may be too easy, the precursor alone first goes on depositing at 375 °C in rev-vdW-DF2.", "rev-vdW-DF2": 648.0, "r²SCAN+rVV10": 698.0, "optB88-vdW": 648.0}, {"member": "Ru(PhEt)(chd)", "note": "No temperature can be given in RPBE. With shared crowding, 523 K. The precursor's carbon has no sink in the model's main runs, so any that stays shuts the face, and limits the growth by assumption. A lack of deposition by the precursor alone, or a window's upper end, is therefore no sign that it's stable. In the other limit, if its carbon can also become graphite with no barrier, which may be too easy, the precursor alone first goes on depositing at 225 °C in rev-vdW-DF2.", "rev-vdW-DF2": 498.0, "r²SCAN+rVV10": 548.0, "optB88-vdW": 498.0}, {"member": "Ru(acac)2(CO)2", "note": "No temperature can be given in RPBE. The precursor's carbon has no sink in the model's main runs, so any that stays shuts the face, and limits the growth by assumption. A lack of deposition by the precursor alone, or a window's upper end, is therefore no sign that it's stable.", "rev-vdW-DF2": 448.0, "r²SCAN+rVV10": 473.0, "optB88-vdW": 423.0}, {"member": "Ru(acac)3", "note": "No temperature can be given in RPBE. The precursor's carbon has no sink in the model's main runs, so any that stays shuts the face, and limits the growth by assumption. A lack of deposition by the precursor alone, or a window's upper end, is therefore no sign that it's stable.", "rev-vdW-DF2": 448.0, "r²SCAN+rVV10": 498.0, "optB88-vdW": 448.0}, {"member": "Ru(chd)(CO)3", "note": "The precursor's carbon has no sink in the model's main runs, so any that stays shuts the face, and limits the growth by assumption. A lack of deposition by the precursor alone, or a window's upper end, is therefore no sign that it's stable.", "optB88-vdW": 348.0}, {"member": "Ru(cod)(CO)3", "note": "The precursor's carbon has no sink in the model's main runs, so any that stays shuts the face, and limits the growth by assumption. A lack of deposition by the precursor alone, or a window's upper end, is therefore no sign that it's stable. In the other limit, if its carbon can also become graphite with no barrier, which may be too easy, the precursor alone first goes on depositing at 325 °C in rev-vdW-DF2.", "rev-vdW-DF2": 598.0, "r²SCAN+rVV10": 623.0, "optB88-vdW": 673.0, "RPBE": 698.0}, {"member": "Ru(cymene)(chd)", "note": "No temperature can be given in RPBE. The precursor's carbon has no sink in the model's main runs, so any that stays shuts the face, and limits the growth by assumption. A lack of deposition by the precursor alone, or a window's upper end, is therefore no sign that it's stable. In the other limit, if its carbon can also become graphite with no barrier, which may be too easy, the precursor alone first goes on depositing at 250 °C in rev-vdW-DF2.", "rev-vdW-DF2": 523.0, "r²SCAN+rVV10": 573.0, "optB88-vdW": 498.0}, {"member": "Ru(cymene)(tmm)", "note": "No temperature can be given in RPBE. The precursor's carbon has no sink in the model's main runs, so any that stays shuts the face, and limits the growth by assumption. A lack of deposition by the precursor alone, or a window's upper end, is therefore no sign that it's stable. In the other limit, if its carbon can also become graphite with no barrier, which may be too easy, the precursor alone first goes on depositing at 250 °C in rev-vdW-DF2.", "rev-vdW-DF2": 523.0, "r²SCAN+rVV10": 573.0, "optB88-vdW": 523.0}, {"member": "Ru(dmbd)(CO)3", "note": "With shared crowding, 573 K. The precursor's carbon has no sink in the model's main runs, so any that stays shuts the face, and limits the growth by assumption. A lack of deposition by the precursor alone, or a window's upper end, is therefore no sign that it's stable. In the other limit, if its carbon can also become graphite with no barrier, which may be too easy, the precursor alone first goes on depositing at 275 °C in rev-vdW-DF2.", "rev-vdW-DF2": 548.0, "r²SCAN+rVV10": 548.0, "optB88-vdW": 548.0, "RPBE": 473.0}, {"member": "Ru(dmpd)2", "note": "No temperature can be given in RPBE. The precursor's carbon has no sink in the model's main runs, so any that stays shuts the face, and limits the growth by assumption. A lack of deposition by the precursor alone, or a window's upper end, is therefore no sign that it's stable. In the other limit, if its carbon can also become graphite with no barrier, which may be too easy, the precursor alone first goes on depositing at 200 °C in rev-vdW-DF2.", "rev-vdW-DF2": 473.0, "r²SCAN+rVV10": 498.0, "optB88-vdW": 473.0}, {"member": "Ru(hfac)2(CO)2", "note": "No temperature can be given in rev-vdW-DF2, r²SCAN+rVV10, optB88-vdW and RPBE. The precursor's carbon has no sink in the model's main runs, so any that stays shuts the face, and limits the growth by assumption. A lack of deposition by the precursor alone, or a window's upper end, is therefore no sign that it's stable. In the other limit, if its carbon can also become graphite with no barrier, which may be too easy, the precursor alone still stops up to 650 °C in rev-vdW-DF2. Other residues, or fragments that don't reach bare C, can still shut the face, so that is no sign of stability either."}, {"member": "Ru(tmm)(CO)3", "note": "The precursor's carbon has no sink in the model's main runs, so any that stays shuts the face, and limits the growth by assumption. A lack of deposition by the precursor alone, or a window's upper end, is therefore no sign that it's stable. In the other limit, if its carbon can also become graphite with no barrier, which may be too easy, the precursor alone first goes on depositing at 300 °C in rev-vdW-DF2.", "rev-vdW-DF2": 573.0, "r²SCAN+rVV10": 598.0, "optB88-vdW": 573.0, "RPBE": 473.0}, {"member": "Ru3(CO)12", "note": "Perhaps lower in RPBE. The precursor's carbon has no sink in the model's main runs, so any that stays shuts the face, and limits the growth by assumption. A lack of deposition by the precursor alone, or a window's upper end, is therefore no sign that it's stable.", "optB88-vdW": 348.0}, {"member": "RuCp2", "note": "No temperature can be given in RPBE. With shared crowding, 623 K. The precursor's carbon has no sink in the model's main runs, so any that stays shuts the face, and limits the growth by assumption. A lack of deposition by the precursor alone, or a window's upper end, is therefore no sign that it's stable. In the other limit, if its carbon can also become graphite with no barrier, which may be too easy, the precursor alone first goes on depositing at 375 °C in rev-vdW-DF2.", "rev-vdW-DF2": 648.0, "r²SCAN+rVV10": 673.0, "optB88-vdW": 623.0}, {"member": "[RuCl2(CO)3]2", "note": "The precursor's carbon has no sink in the model's main runs, so any that stays shuts the face, and limits the growth by assumption. A lack of deposition by the precursor alone, or a window's upper end, is therefore no sign that it's stable. In the other limit, if its carbon can also become graphite with no barrier, which may be too easy, the precursor alone first goes on depositing at 300 °C in rev-vdW-DF2. RuCl3 (which is assumed to be as volatile as RuI3) leaves as fast as its vapour pressure in the model allows at 425 to 475 °C in rev-vdW-DF2; 375 to 550 °C in r²SCAN+rVV10; 425 to 525 °C in optB88-vdW. That rate is an upper bound, and the pressure can be several powers of ten off, so any etching, onset or end of growth there is unsure.", "rev-vdW-DF2": 573.0, "r²SCAN+rVV10": 623.0, "optB88-vdW": 598.0, "RPBE": 623.0}]}, {"quantity": "the width of the film's window of self-limited growth up to 400 °C, in K (25 for each temperature in it)", "methods_and_checks": ["Our own mean-field simulations of thermal ALD on one face of the film, every 25 °C from 50 to 650 °C, with rate constants from plane-wave DFT: rev-vdW-DF2's structures and vibrations, and each functional's single points. The model has only the film's own surface and buries free carbon only where a quantity says so, so it can miss the decomposition that ends a real window. It assumes that by-products never return, so that an uphill cycle can run, that a dose of Si or B limits itself, and that just one layer of a compound film can react in a cycle, and mixes freely. It also assumes that H and a co-reactant's own species don't crowd the precursor's, though in DFT's layers they do. Many windows rest on that, so a note gives rev-vdW-DF2's value with shared crowding where it differs. Each cycle has its own list of steps, whose choice can change a carbon-bearing precursor's growth hundreds of times, and decide whether there is any. A full layer can jam, since a step's products need their whole size in it, which can give a false lack of growth. Growth can be very sensitive to those sizes: making one residue 7% smaller cut one cycle's a hundredfold, and giving fragments that differ only in H their own sizes, in place of one, moved some onsets by over 200 K, in several functionals alike. Growth counts as the film's where it's near its composition, the precursor doesn't go on depositing with its residues, and no one foreign solid stays favoured, with over one atom a nm² of its foreign elements on the face, through all the doses (in unlimited growth, the precursor's) of the last cycle, or of most of the last ones where they swing. One usually is after some dose, so a real film may be impure. Growth doesn't count as self-limited where a longer dose of the precursor, or of a co-reactant with Al or Zn, was found to raise the deposit steeply, to several layers. All four functionals put every checked deposition from a halide, a carbonyl or RuO4 too far uphill, by about half of its enthalpy's mean size, so a lack of growth, or etching, may be false even where they agree. This model missed our pass mark against published processes (70% of each outcome right, and temperatures within 50 K, better than guessing their median and 75% in order). So did an earlier version, whose cases guided its changes. It ran at its own doses, on flat faces, and is fitted to no case, but wasn't built blind to any. Growth counted, self-limited or not, at any temperature that the paper tried, unless one foreign solid stayed favoured. The figures are rev-vdW-DF2's. Its new cases are too few for a pass. Of 6 processes that grew the metal, it grew it in 3, but all of those are just old cases with one more dose. In 6 that grew an oxide or a nitride, it grew no metal, but nothing else either. For 7 precursors, its temperatures of decomposition were a mean 219 K from the published ones (42% of the absolute temperature; +162 K with its sign), or 120 K (23%; +40 K) if their carbon can become graphite, against 85 K for guessing their median. Many of the published ones are only upper bounds, and one is disputed. On the old cases, which are no test of the changes, it grew the metal in 19 of the 24 that did (RPBE in 4, and rev-vdW-DF2 in 2 if every adsorbate crowds every other), and wrongly in 3 of the 11 that didn't. It was off by 78 K (16%; +58 K) in 18 lowest reported temperatures of growth, against 47 K for guessing, and by 267 K (50%; +255 K) in 8 of decomposition, or 126 K (24%; +37 K) with graphite, against 86 K. Temperatures outside 50 to 650 °C count as those ends, and without graphite 9 of the 15 precursors didn't decompose below 650 °C. Most of the processes that grew the metal burn the ligands of Ru, Rh or Ir, and none confirms the model's growth from a chloride, or of a silicide or an aluminide. The model also missed our pass mark on published processes for Co, Cu, Ni, Pt, W and four nitrides, with no silicide or aluminide among them. They were listed beforehand, but the model was then changed after runs on closely related cycles, and a few weren't calculated. In rev-vdW-DF2 it grew the metal in 13 of 15 that did (7 if every adsorbate crowds every other, and 4 in RPBE), though two of those were only a Cu precursor's own decomposition. The count stayed at 13 until more of nitrogen's steps were added, which made it 14, but that came after these results had been seen, so the gain is no test. It grew the metal in just 2 of 12 more that had been set aside as poorer tests. It grew a conducting nitride in 2 of 10 that did, and only from 450 °C. Of 28 that gave an oxide, another nitride or nothing, it wrongly grew the conductor in 11 (4 with that crowding), and nothing in 14. With O₂ or O₃ as the only co-reactant, all 12 processes of Co, Cu, Ni and W really gave oxides, but it gave the metal in 7. It was off by a mean 122 K (23% of the absolute temperature; +89 K with its sign) in 11 lowest reported temperatures of growth, most of all on the nitrides, against 79 K for guessing their median. In 11 temperatures of decomposition, many only bounds and none on Cu or Ni, it was off by 264 K (51%; +264 K), or 135 K (26%; +84 K) with graphite, against 66 K. Those figures count as 650 °C the 2 that didn't grow below that, and the 7 that didn't decompose (1 with graphite)."], "members": [{"member": "Ru(C2H5)Cp(CO)2", "note": "The precursor's carbon has no sink in the model's main runs, so any that stays shuts the face, and limits the growth by assumption. A lack of deposition by the precursor alone, or a window's upper end, is therefore no sign that it's stable. In the other limit, if its carbon can also become graphite with no barrier, which may be too easy, the precursor alone first goes on depositing at 375 °C in rev-vdW-DF2.", "rev-vdW-DF2": 0.0, "r²SCAN+rVV10": 0.0, "optB88-vdW": 0.0, "RPBE": 0.0}, {"member": "Ru(C6H6)(chd)", "note": "The precursor's carbon has no sink in the model's main runs, so any that stays shuts the face, and limits the growth by assumption. A lack of deposition by the precursor alone, or a window's upper end, is therefore no sign that it's stable. In the other limit, if its carbon can also become graphite with no barrier, which may be too easy, the precursor alone first goes on depositing at 50 °C in rev-vdW-DF2. Growth counts as self-limited at 550 to 650 °C in r²SCAN+rVV10, though it's unlimited at a lower temperature. Only thresholds tell the two apart, so it may still rise in step with the dose. ", "rev-vdW-DF2": 0.0, "r²SCAN+rVV10": 0.0, "optB88-vdW": 0.0, "RPBE": 0.0}, {"member": "Ru(C6H6)(tmm)", "note": "The precursor's carbon has no sink in the model's main runs, so any that stays shuts the face, and limits the growth by assumption. A lack of deposition by the precursor alone, or a window's upper end, is therefore no sign that it's stable. In the other limit, if its carbon can also become graphite with no barrier, which may be too easy, the precursor alone first goes on depositing at 275 °C in rev-vdW-DF2.", "rev-vdW-DF2": 0.0, "r²SCAN+rVV10": 0.0, "optB88-vdW": 0.0, "RPBE": 0.0}, {"member": "Ru(CH2CHCH2)2(cod)", "note": "The precursor's carbon has no sink in the model's main runs, so any that stays shuts the face, and limits the growth by assumption. A lack of deposition by the precursor alone, or a window's upper end, is therefore no sign that it's stable. In the other limit, if its carbon can also become graphite with no barrier, which may be too easy, the precursor alone first goes on depositing at 350 °C in rev-vdW-DF2.", "rev-vdW-DF2": 0.0, "r²SCAN+rVV10": 0.0, "optB88-vdW": 0.0, "RPBE": 0.0}, {"member": "Ru(CH2CHCHCH2)(CO)3", "note": "As the precursor lands, a ligand already lets go of much of its hold on the metal, so its binding includes that, and its first barriers aren't those of the whole molecule. Whether a search finds such a form is partly chance, and can make similar precursors' binding differ by over 2 eV. The precursor's carbon has no sink in the model's main runs, so any that stays shuts the face, and limits the growth by assumption. A lack of deposition by the precursor alone, or a window's upper end, is therefore no sign that it's stable. In the other limit, if its carbon can also become graphite with no barrier, which may be too easy, the precursor alone first goes on depositing at 250 °C in rev-vdW-DF2.", "rev-vdW-DF2": 0.0, "r²SCAN+rVV10": 0.0, "optB88-vdW": 0.0, "RPBE": 0.0}, {"member": "Ru(CH2CHCHCH2)(PhEt)", "note": "As the precursor lands, a ligand already lets go of much of its hold on the metal, so its binding includes that, and its first barriers aren't those of the whole molecule. Whether a search finds such a form is partly chance, and can make similar precursors' binding differ by over 2 eV. The precursor's carbon has no sink in the model's main runs, so any that stays shuts the face, and limits the growth by assumption. A lack of deposition by the precursor alone, or a window's upper end, is therefore no sign that it's stable. In the other limit, if its carbon can also become graphite with no barrier, which may be too easy, the precursor alone first goes on depositing at 200 °C in rev-vdW-DF2.", "rev-vdW-DF2": 0.0, "r²SCAN+rVV10": 0.0, "optB88-vdW": 0.0, "RPBE": 0.0}, {"member": "Ru(CH3)Cp(CO)2", "note": "The precursor's carbon has no sink in the model's main runs, so any that stays shuts the face, and limits the growth by assumption. A lack of deposition by the precursor alone, or a window's upper end, is therefore no sign that it's stable. In the other limit, if its carbon can also become graphite with no barrier, which may be too easy, the precursor alone first goes on depositing at 400 °C in rev-vdW-DF2.", "rev-vdW-DF2": 0.0, "r²SCAN+rVV10": 0.0, "optB88-vdW": 0.0, "RPBE": 0.0}, {"member": "Ru(CO)5", "note": "The precursor's carbon has no sink in the model's main runs, so any that stays shuts the face, and limits the growth by assumption. A lack of deposition by the precursor alone, or a window's upper end, is therefore no sign that it's stable. In the other limit, if its carbon can also become graphite with no barrier, which may be too easy, the precursor alone first goes on depositing at 75 °C in rev-vdW-DF2.", "rev-vdW-DF2": 0.0, "r²SCAN+rVV10": 0.0, "optB88-vdW": 0.0, "RPBE": 0.0}, {"member": "Ru(EtCp)(dmpd)", "note": "The precursor's carbon has no sink in the model's main runs, so any that stays shuts the face, and limits the growth by assumption. A lack of deposition by the precursor alone, or a window's upper end, is therefore no sign that it's stable. In the other limit, if its carbon can also become graphite with no barrier, which may be too easy, the precursor alone first goes on depositing at 250 °C in rev-vdW-DF2.", "rev-vdW-DF2": 0.0, "r²SCAN+rVV10": 0.0, "optB88-vdW": 0.0, "RPBE": 0.0}, {"member": "Ru(EtCp)2", "note": "The precursor's carbon has no sink in the model's main runs, so any that stays shuts the face, and limits the growth by assumption. A lack of deposition by the precursor alone, or a window's upper end, is therefore no sign that it's stable. In the other limit, if its carbon can also become graphite with no barrier, which may be too easy, the precursor alone first goes on depositing at 250 °C in rev-vdW-DF2.", "rev-vdW-DF2": 0.0, "r²SCAN+rVV10": 0.0, "optB88-vdW": 0.0, "RPBE": 0.0}, {"member": "Ru(Me-amd)2(CO)2", "note": "As the precursor lands, a ligand already lets go of much of its hold on the metal, so its binding includes that, and its first barriers aren't those of the whole molecule. Whether a search finds such a form is partly chance, and can make similar precursors' binding differ by over 2 eV. The precursor's carbon has no sink in the model's main runs, so any that stays shuts the face, and limits the growth by assumption. A lack of deposition by the precursor alone, or a window's upper end, is therefore no sign that it's stable.", "rev-vdW-DF2": 0.0, "r²SCAN+rVV10": 0.0, "optB88-vdW": 0.0, "RPBE": 0.0}, {"member": "Ru(MeCp)2", "note": "The precursor's carbon has no sink in the model's main runs, so any that stays shuts the face, and limits the growth by assumption. A lack of deposition by the precursor alone, or a window's upper end, is therefore no sign that it's stable. In the other limit, if its carbon can also become graphite with no barrier, which may be too easy, the precursor alone first goes on depositing at 375 °C in rev-vdW-DF2.", "rev-vdW-DF2": 0.0, "r²SCAN+rVV10": 0.0, "optB88-vdW": 0.0, "RPBE": 0.0}, {"member": "Ru(PF3)5", "rev-vdW-DF2": 0.0, "r²SCAN+rVV10": 0.0, "optB88-vdW": 0.0, "RPBE": 0.0}, {"member": "Ru(PhEt)(chd)", "note": "The precursor's carbon has no sink in the model's main runs, so any that stays shuts the face, and limits the growth by assumption. A lack of deposition by the precursor alone, or a window's upper end, is therefore no sign that it's stable. In the other limit, if its carbon can also become graphite with no barrier, which may be too easy, the precursor alone first goes on depositing at 225 °C in rev-vdW-DF2.", "rev-vdW-DF2": 0.0, "r²SCAN+rVV10": 0.0, "optB88-vdW": 0.0, "RPBE": 0.0}, {"member": "Ru(acac)2(CO)2", "note": "The precursor's carbon has no sink in the model's main runs, so any that stays shuts the face, and limits the growth by assumption. A lack of deposition by the precursor alone, or a window's upper end, is therefore no sign that it's stable.", "rev-vdW-DF2": 0.0, "r²SCAN+rVV10": 0.0, "optB88-vdW": 0.0, "RPBE": 0.0}, {"member": "Ru(acac)3", "note": "The precursor's carbon has no sink in the model's main runs, so any that stays shuts the face, and limits the growth by assumption. A lack of deposition by the precursor alone, or a window's upper end, is therefore no sign that it's stable.", "rev-vdW-DF2": 0.0, "r²SCAN+rVV10": 0.0, "optB88-vdW": 0.0, "RPBE": 0.0}, {"member": "Ru(chd)(CO)3", "note": "The precursor's carbon has no sink in the model's main runs, so any that stays shuts the face, and limits the growth by assumption. A lack of deposition by the precursor alone, or a window's upper end, is therefore no sign that it's stable.", "rev-vdW-DF2": 0.0, "r²SCAN+rVV10": 0.0, "optB88-vdW": 0.0, "RPBE": 0.0}, {"member": "Ru(cod)(CO)3", "note": "The precursor's carbon has no sink in the model's main runs, so any that stays shuts the face, and limits the growth by assumption. A lack of deposition by the precursor alone, or a window's upper end, is therefore no sign that it's stable. In the other limit, if its carbon can also become graphite with no barrier, which may be too easy, the precursor alone first goes on depositing at 325 °C in rev-vdW-DF2.", "rev-vdW-DF2": 0.0, "r²SCAN+rVV10": 0.0, "optB88-vdW": 0.0, "RPBE": 0.0}, {"member": "Ru(cymene)(chd)", "note": "The precursor's carbon has no sink in the model's main runs, so any that stays shuts the face, and limits the growth by assumption. A lack of deposition by the precursor alone, or a window's upper end, is therefore no sign that it's stable. In the other limit, if its carbon can also become graphite with no barrier, which may be too easy, the precursor alone first goes on depositing at 250 °C in rev-vdW-DF2.", "rev-vdW-DF2": 0.0, "r²SCAN+rVV10": 0.0, "optB88-vdW": 0.0, "RPBE": 0.0}, {"member": "Ru(cymene)(tmm)", "note": "The precursor's carbon has no sink in the model's main runs, so any that stays shuts the face, and limits the growth by assumption. A lack of deposition by the precursor alone, or a window's upper end, is therefore no sign that it's stable. In the other limit, if its carbon can also become graphite with no barrier, which may be too easy, the precursor alone first goes on depositing at 250 °C in rev-vdW-DF2.", "rev-vdW-DF2": 0.0, "r²SCAN+rVV10": 0.0, "optB88-vdW": 0.0, "RPBE": 0.0}, {"member": "Ru(dmbd)(CO)3", "note": "The precursor's carbon has no sink in the model's main runs, so any that stays shuts the face, and limits the growth by assumption. A lack of deposition by the precursor alone, or a window's upper end, is therefore no sign that it's stable. In the other limit, if its carbon can also become graphite with no barrier, which may be too easy, the precursor alone first goes on depositing at 275 °C in rev-vdW-DF2. Growth counts as self-limited at 575 to 650 °C in rev-vdW-DF2; 575 to 650 °C in optB88-vdW, though it's unlimited at a lower temperature. Only thresholds tell the two apart, so it may still rise in step with the dose.", "rev-vdW-DF2": 0.0, "r²SCAN+rVV10": 0.0, "optB88-vdW": 0.0, "RPBE": 0.0}, {"member": "Ru(dmpd)2", "note": "The precursor's carbon has no sink in the model's main runs, so any that stays shuts the face, and limits the growth by assumption. A lack of deposition by the precursor alone, or a window's upper end, is therefore no sign that it's stable. In the other limit, if its carbon can also become graphite with no barrier, which may be too easy, the precursor alone first goes on depositing at 200 °C in rev-vdW-DF2.", "rev-vdW-DF2": 0.0, "r²SCAN+rVV10": 0.0, "optB88-vdW": 0.0, "RPBE": 0.0}, {"member": "Ru(hfac)2(CO)2", "note": "The precursor's carbon has no sink in the model's main runs, so any that stays shuts the face, and limits the growth by assumption. A lack of deposition by the precursor alone, or a window's upper end, is therefore no sign that it's stable. In the other limit, if its carbon can also become graphite with no barrier, which may be too easy, the precursor alone still stops up to 650 °C in rev-vdW-DF2. Other residues, or fragments that don't reach bare C, can still shut the face, so that is no sign of stability either.", "rev-vdW-DF2": 0.0, "r²SCAN+rVV10": 0.0, "optB88-vdW": 0.0, "RPBE": 0.0}, {"member": "Ru(tmm)(CO)3", "note": "The precursor's carbon has no sink in the model's main runs, so any that stays shuts the face, and limits the growth by assumption. A lack of deposition by the precursor alone, or a window's upper end, is therefore no sign that it's stable. In the other limit, if its carbon can also become graphite with no barrier, which may be too easy, the precursor alone first goes on depositing at 300 °C in rev-vdW-DF2.", "rev-vdW-DF2": 0.0, "r²SCAN+rVV10": 0.0, "optB88-vdW": 0.0, "RPBE": 0.0}, {"member": "Ru3(CO)12", "note": "The precursor's carbon has no sink in the model's main runs, so any that stays shuts the face, and limits the growth by assumption. A lack of deposition by the precursor alone, or a window's upper end, is therefore no sign that it's stable.", "rev-vdW-DF2": 0.0, "r²SCAN+rVV10": 0.0, "optB88-vdW": 0.0, "RPBE": 0.0}, {"member": "RuCl4", "note": "RuCl3 (which is assumed to be as volatile as RuI3) leaves as fast as its vapour pressure in the model allows at 400 to 600 °C in rev-vdW-DF2; 350 to 600 °C in r²SCAN+rVV10; 425 to 625 °C in optB88-vdW. That rate is an upper bound, and the pressure can be several powers of ten off, so any etching, onset or end of growth there is unsure. Each functional takes free RuCl4 at its own lowest spin, with 0 unpaired electrons in rev-vdW-DF2, but 4 in r²SCAN+rVV10. On the face they all began from rev-vdW-DF2's spin, so one that favours another may bind it too weakly, by up to several tenths of an eV.", "rev-vdW-DF2": 0.0, "r²SCAN+rVV10": 50.0, "optB88-vdW": 0.0}, {"member": "RuCp2", "note": "The precursor's carbon has no sink in the model's main runs, so any that stays shuts the face, and limits the growth by assumption. A lack of deposition by the precursor alone, or a window's upper end, is therefore no sign that it's stable. In the other limit, if its carbon can also become graphite with no barrier, which may be too easy, the precursor alone first goes on depositing at 375 °C in rev-vdW-DF2.", "rev-vdW-DF2": 0.0, "r²SCAN+rVV10": 0.0, "optB88-vdW": 0.0, "RPBE": 0.0}, {"member": "RuF5", "note": "With shared crowding, 75 K. That rate is an upper bound, and the pressure can be several powers of ten off, so any etching, onset or end of growth there is unsure.", "RPBE": 0.0}, {"member": "RuH2(PF3)4", "rev-vdW-DF2": 0.0, "r²SCAN+rVV10": 0.0, "optB88-vdW": 0.0, "RPBE": 0.0}, {"member": "RuO4", "note": "With shared crowding, 0 K. At 250 °C rev-vdW-DF2 favours solid RuO2 after RuO4, by 0.17 eV an atom. The model keeps such atoms on top, for another dose to remove, so a real film may be less pure, or that solid. RuO3 leaves as fast as its vapour pressure in the model allows at 425 to 650 °C in rev-vdW-DF2; 625 to 650 °C in r²SCAN+rVV10; 450 to 650 °C in optB88-vdW. That rate is an upper bound, and the pressure can be several powers of ten off, so any etching, onset or end of growth there is unsure. Up to 400 °C the film is etched as RuO3 in only some functionals (375 to 400 °C in RPBE), so that may be their error. At 375 °C that gas's vapour pressure is about 1e-7 Pa in rev-vdW-DF2, 1e-12 Pa in r²SCAN+rVV10, 1e-7 Pa in optB88-vdW and 1e4 Pa in RPBE.", "rev-vdW-DF2": 325.0, "r²SCAN+rVV10": 275.0, "optB88-vdW": 300.0, "RPBE": 0.0}, {"member": "RuOF4", "note": "With shared crowding, 0 K. At 350 °C rev-vdW-DF2 favours solid RuO2 after RuOF4, by 0.37 eV an atom; and C after HCHO, by 0.23 eV an atom. The model keeps such atoms on top, for another dose to remove, so a real film may be less pure, or that solid. Its outcome depends on steps whose tops weren't found. That rate is an upper bound, and the pressure can be several powers of ten off, so any etching, onset or end of growth there is unsure. Up to 400 °C the film is etched as RuOF3 (which is assumed to be as volatile as MoOF3) in only some functionals (350 to 400 °C in RPBE), so that may be their error.", "RPBE": 0.0}, {"member": "[RuCl2(CO)3]2", "note": "With shared crowding, 0 K. At 275 °C rev-vdW-DF2 favours solid C after HCHO, by 0.18 eV an atom. The model keeps such atoms on top, for another dose to remove, so a real film may be less pure, or that solid. The precursor's carbon has no sink in the model's main runs, so any that stays shuts the face, and limits the growth by assumption. A lack of deposition by the precursor alone, or a window's upper end, is therefore no sign that it's stable. In the other limit, if its carbon can also become graphite with no barrier, which may be too easy, the precursor alone first goes on depositing at 300 °C in rev-vdW-DF2. RuCl3 (which is assumed to be as volatile as RuI3) leaves as fast as its vapour pressure in the model allows at 425 to 475 °C in rev-vdW-DF2; 375 to 550 °C in r²SCAN+rVV10; 425 to 525 °C in optB88-vdW. That rate is an upper bound, and the pressure can be several powers of ten off, so any etching, onset or end of growth there is unsure."}]}]}